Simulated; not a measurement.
{"series": "Thermal ALD on Rh(100) with O3", "what_changes": "the metal's precursor", "about": "These values are gathered from the members' own records, and the series may have further members that aren't given here. A pair of members is compared in the methods that have both. The methods disagree on it if two put it in opposite orders, each by more than any stated margin, and it's otherwise too close to tell if one is within that margin. Signs are counted likewise. A percentage is null where the mean size is within the margin. Agreement between methods doesn't show that they're right.", "quantities": [{"quantity": "the lowest temperature at which the film grows, limited or not, in K", "methods_and_checks": ["Our own mean-field simulations of thermal ALD on one face of the film, every 25 °C from 50 to 650 °C, with rate constants from plane-wave DFT: rev-vdW-DF2's structures and vibrations, and each functional's single points. Doses are 10 Pa of the precursor for 2 s and 100 Pa of each co-reactant for 10 s. optB88-vdW is close kin to rev-vdW-DF2, and RPBE has no dispersion, which can give a molecule a false barrier to landing. The model has only the film's own surface and buries free carbon only where a quantity says so, so it can miss the decomposition that ends a real window. It assumes that by-products never return, so that an uphill cycle can run, that a dose of Si or B limits itself, and that just one layer of a compound film can react in a cycle, and mixes freely. It also assumes that H and a co-reactant's own species don't crowd the precursor's, though in DFT's layers they do. Many windows rest on that, so a note gives rev-vdW-DF2's value with shared crowding where it differs. Each cycle has its own list of steps, whose choice can change a carbon-bearing precursor's growth hundreds of times, and decide whether there is any. A full layer can jam, since a step's products need their whole size in it, which can give a false lack of growth. Growth can be very sensitive to those sizes: making one residue 7% smaller cut one cycle's a hundredfold, and giving fragments that differ only in H their own sizes, in place of one, moved some onsets by over 200 K, in several functionals alike. Growth counts as the film's where it's near its composition, the precursor doesn't go on depositing with its residues, and no one foreign solid stays favoured, with over one atom a nm² of its foreign elements on the face, through all the doses (in unlimited growth, the precursor's) of the last cycle, or of most of the last ones where they swing. One usually is after some dose, so a real film may be impure. Growth doesn't count as self-limited where a longer dose of the precursor, or of a co-reactant with Al or Zn, was found to raise the deposit steeply, to several layers. All four functionals put every checked deposition from a halide, a carbonyl or RuO4 too far uphill, by about half of its enthalpy's mean size, so a lack of growth, or etching, may be false even where they agree. This model missed our pass mark against published processes (70% of each outcome right, and temperatures within 50 K, better than guessing their median and 75% in order). So did an earlier version, whose cases guided its changes. It ran at its own doses, on flat faces, and is fitted to no case, but wasn't built blind to any. Growth counted, self-limited or not, at any temperature that the paper tried, unless one foreign solid stayed favoured. The figures are rev-vdW-DF2's. Its new cases are too few for a pass. Of 6 processes that grew the metal, it grew it in 3, but all of those are just old cases with one more dose. In 6 that grew an oxide or a nitride, it grew no metal, but nothing else either. For 7 precursors, its temperatures of decomposition were a mean 219 K from the published ones (42% of the absolute temperature; +162 K with its sign), or 120 K (23%; +40 K) if their carbon can become graphite, against 85 K for guessing their median. Many of the published ones are only upper bounds, and one is disputed. On the old cases, which are no test of the changes, it grew the metal in 19 of the 24 that did (RPBE in 4, and rev-vdW-DF2 in 2 if every adsorbate crowds every other), and wrongly in 3 of the 11 that didn't. It was off by 78 K (16%; +58 K) in 18 lowest reported temperatures of growth, against 47 K for guessing, and by 267 K (50%; +255 K) in 8 of decomposition, or 126 K (24%; +37 K) with graphite, against 86 K. Temperatures outside 50 to 650 °C count as those ends, and without graphite 9 of the 15 precursors didn't decompose below 650 °C. Most of the processes that grew the metal burn the ligands of Ru, Rh or Ir, and none confirms the model's growth from a chloride, or of a silicide or an aluminide. The model also missed our pass mark on published processes for Co, Cu, Ni, Pt, W and four nitrides, with no silicide or aluminide among them. They were listed beforehand, but the model was then changed after runs on closely related cycles, and a few weren't calculated. In rev-vdW-DF2 it grew the metal in 13 of 15 that did (7 if every adsorbate crowds every other, and 4 in RPBE), though two of those were only a Cu precursor's own decomposition. The count stayed at 13 until more of nitrogen's steps were added, which made it 14, but that came after these results had been seen, so the gain is no test. It grew the metal in just 2 of 12 more that had been set aside as poorer tests. It grew a conducting nitride in 2 of 10 that did, and only from 450 °C. Of 28 that gave an oxide, another nitride or nothing, it wrongly grew the conductor in 11 (4 with that crowding), and nothing in 14. With O₂ or O₃ as the only co-reactant, all 12 processes of Co, Cu, Ni and W really gave oxides, but it gave the metal in 7. It was off by a mean 122 K (23% of the absolute temperature; +89 K with its sign) in 11 lowest reported temperatures of growth, most of all on the nitrides, against 79 K for guessing their median. In 11 temperatures of decomposition, many only bounds and none on Cu or Ni, it was off by 264 K (51%; +264 K), or 135 K (26%; +84 K) with graphite, against 66 K. Those figures count as 650 °C the 2 that didn't grow below that, and the 7 that didn't decompose (1 with graphite)."], "members": [{"member": "Rh(C2H4)2(acac)", "note": "None up to 923 K in RPBE. With shared crowding, 748 K. The cycles already deposit from 348 K in r²SCAN+rVV10 (solid Rh2O3), and only the favouring of that solid keeps this from counting. How much of it would form wasn't calculated. At 250 °C rev-vdW-DF2 favours solid C after Rh(C2H4)2(acac), by 0.66 eV an atom; and RhO2 after O3, by 0.48 eV an atom. The model keeps such atoms on top, for another dose to remove, so a real film may be less pure, or that solid. The precursor's carbon has no sink in the model's main runs, so any that stays shuts the face, and limits the growth by assumption. A lack of deposition by the precursor alone, or a window's upper end, is therefore no sign that it's stable. In the other limit, if its carbon can also become graphite with no barrier, which may be too easy, the precursor alone first goes on depositing at 175 °C in rev-vdW-DF2. Only bare C atoms and chains become graphite, so any other fragments can jam the face, and delay that by over 100 K. RhO2 leaves as fast as its vapour pressure in the model allows at 350 to 450 °C in RPBE. That rate is an upper bound, and the pressure can be several powers of ten off, so any etching, onset or end of growth there is unsure. Up to 400 °C the film is etched as RhO2 in only some functionals (375 to 400 °C in RPBE), so that may be their error. At 375 °C that gas's vapour pressure is about 1e-17 Pa in rev-vdW-DF2, 1e-23 Pa in r²SCAN+rVV10, 1e-18 Pa in optB88-vdW and 1e-5 Pa in RPBE. Near or below the simulated amounts of O*, DFT's layers rebuild the face or react, so their saturation is unsure, and a real face may go on reacting.", "rev-vdW-DF2": 348.0, "r²SCAN+rVV10": 373.0, "optB88-vdW": 373.0}, {"member": "Rh(C2H4)2Cp", "note": "With shared crowding, 648 K. At 275 °C rev-vdW-DF2 favours solid C after Rh(C2H4)2Cp, by 0.68 eV an atom; and RhO2 after O3, by 0.46 eV an atom. The model keeps such atoms on top, for another dose to remove, so a real film may be less pure, or that solid. As the precursor lands, a ligand already lets go of much of its hold on the metal, so its binding includes that, and its first barriers aren't those of the whole molecule. Whether a search finds such a form is partly chance, and can make similar precursors' binding differ by over 2 eV. The precursor's carbon has no sink in the model's main runs, so any that stays shuts the face, and limits the growth by assumption. A lack of deposition by the precursor alone, or a window's upper end, is therefore no sign that it's stable. In the other limit, if its carbon can also become graphite with no barrier, which may be too easy, the precursor alone first goes on depositing at 225 °C in rev-vdW-DF2. Only bare C atoms and chains become graphite, so any other fragments can jam the face, and delay that by over 100 K. RhO2 leaves as fast as its vapour pressure in the model allows at 350 to 450 °C in RPBE. That rate is an upper bound, and the pressure can be several powers of ten off, so any etching, onset or end of growth there is unsure. Up to 400 °C the film is etched as RhO2 in only some functionals (400 °C in RPBE), so that may be their error. At 400 °C that gas's vapour pressure is about 1e-16 Pa in rev-vdW-DF2, 1e-21 Pa in r²SCAN+rVV10, 1e-17 Pa in optB88-vdW and 1e-4 Pa in RPBE. Near or below the simulated amounts of O*, DFT's layers rebuild the face or react, so their saturation is unsure, and a real face may go on reacting.", "rev-vdW-DF2": 398.0, "r²SCAN+rVV10": 423.0, "optB88-vdW": 423.0, "RPBE": 423.0}, {"member": "Rh(CH2CHCH2)(CO)2", "note": "Perhaps lower in rev-vdW-DF2, r²SCAN+rVV10 and optB88-vdW. With shared crowding, 473 K. The cycles already deposit from 348 K in RPBE (solid C), and only the favouring of that solid keeps this from counting. How much of it would form wasn't calculated. At 225 °C rev-vdW-DF2 favours solid C after Rh(CH2CHCH2)(CO)2, by 0.90 eV an atom; and RhO2 after O3, by 0.50 eV an atom. The model keeps such atoms on top, for another dose to remove, so a real film may be less pure, or that solid. The precursor's carbon has no sink in the model's main runs, so any that stays shuts the face, and limits the growth by assumption. A lack of deposition by the precursor alone, or a window's upper end, is therefore no sign that it's stable. In the other limit, if its carbon can also become graphite with no barrier, which may be too easy, the precursor alone first goes on depositing at 175 °C in rev-vdW-DF2. Only bare C atoms and chains become graphite, so any other fragments can jam the face, and delay that by over 100 K. RhO2 leaves as fast as its vapour pressure in the model allows at 350 to 450 °C in RPBE. That rate is an upper bound, and the pressure can be several powers of ten off, so any etching, onset or end of growth there is unsure. Near or below the simulated amounts of C* and O*, DFT's layers rebuild the face or react, so their saturation is unsure, and a real face may go on reacting.", "rev-vdW-DF2": 323.0, "r²SCAN+rVV10": 323.0, "optB88-vdW": 323.0, "RPBE": 373.0}, {"member": "Rh(CH2CHCH2)3", "note": "Perhaps lower in rev-vdW-DF2, r²SCAN+rVV10 and optB88-vdW. With shared crowding, 623 K. The cycles already deposit from 348 K in RPBE (solid C), and only the favouring of that solid keeps this from counting. How much of it would form wasn't calculated. At 225 °C rev-vdW-DF2 favours solid C after Rh(CH2CHCH2)3, by 0.74 eV an atom; and RhO2 after O3, by 0.50 eV an atom. The model keeps such atoms on top, for another dose to remove, so a real film may be less pure, or that solid. As the precursor lands, a ligand already lets go of much of its hold on the metal, so its binding includes that, and its first barriers aren't those of the whole molecule. Whether a search finds such a form is partly chance, and can make similar precursors' binding differ by over 2 eV. The precursor's carbon has no sink in the model's main runs, so any that stays shuts the face, and limits the growth by assumption. A lack of deposition by the precursor alone, or a window's upper end, is therefore no sign that it's stable. In the other limit, if its carbon can also become graphite with no barrier, which may be too easy, the precursor alone first goes on depositing at 200 °C in rev-vdW-DF2. Only bare C atoms and chains become graphite, so any other fragments can jam the face, and delay that by over 100 K. RhO2 leaves as fast as its vapour pressure in the model allows at 350 to 450 °C in RPBE. That rate is an upper bound, and the pressure can be several powers of ten off, so any etching, onset or end of growth there is unsure. Up to 400 °C the film is etched as RhO2 in only some functionals (400 °C in RPBE), so that may be their error. At 400 °C that gas's vapour pressure is about 1e-16 Pa in rev-vdW-DF2, 1e-21 Pa in r²SCAN+rVV10, 1e-17 Pa in optB88-vdW and 1e-4 Pa in RPBE. Near or below the simulated amounts of C* and O*, DFT's layers rebuild the face or react, so their saturation is unsure, and a real face may go on reacting.", "rev-vdW-DF2": 323.0, "r²SCAN+rVV10": 323.0, "optB88-vdW": 323.0, "RPBE": 373.0}, {"member": "Rh(CH2CHCHCH2)Cp", "note": "With shared crowding, 548 K. The cycles already deposit from 448 K in optB88-vdW (solid RhO2), and only the favouring of that solid keeps this from counting. How much of it would form wasn't calculated. At 300 °C rev-vdW-DF2 favours solid C after Rh(CH2CHCHCH2)Cp, by 0.98 eV an atom; and RhO2 after O3, by 0.44 eV an atom. The model keeps such atoms on top, for another dose to remove, so a real film may be less pure, or that solid. As the precursor lands, a ligand already lets go of much of its hold on the metal, so its binding includes that, and its first barriers aren't those of the whole molecule. Whether a search finds such a form is partly chance, and can make similar precursors' binding differ by over 2 eV. The precursor's carbon has no sink in the model's main runs, so any that stays shuts the face, and limits the growth by assumption. A lack of deposition by the precursor alone, or a window's upper end, is therefore no sign that it's stable. In the other limit, if its carbon can also become graphite with no barrier, which may be too easy, the precursor alone first goes on depositing at 275 °C in rev-vdW-DF2. Only bare C atoms and chains become graphite, so any other fragments can jam the face, and delay that by over 100 K. RhO2 leaves as fast as its vapour pressure in the model allows at 350 to 450 °C in RPBE. That rate is an upper bound, and the pressure can be several powers of ten off, so any etching, onset or end of growth there is unsure. At 175 °C in rev-vdW-DF2 the cycles don't settle, but swing, and their mean is given. Such swings need the model's uniform layer, and may not be real. Up to 400 °C the film is etched as RhO2 in only some functionals (400 °C in RPBE), so that may be their error. At 400 °C that gas's vapour pressure is about 1e-16 Pa in rev-vdW-DF2, 1e-21 Pa in r²SCAN+rVV10, 1e-17 Pa in optB88-vdW and 1e-4 Pa in RPBE. Near or below the simulated amounts of O*, DFT's layers rebuild the face or react, so their saturation is unsure, and a real face may go on reacting.", "rev-vdW-DF2": 448.0, "r²SCAN+rVV10": 448.0, "optB88-vdW": 473.0, "RPBE": 448.0}, {"member": "Rh(EtCp)(chd)", "note": "None up to 923 K in RPBE. With shared crowding, 623 K. At 300 °C rev-vdW-DF2 favours solid C after Rh(EtCp)(chd), by 0.79 eV an atom; and RhO2 after O3, by 0.44 eV an atom. The model keeps such atoms on top, for another dose to remove, so a real film may be less pure, or that solid. The precursor's carbon has no sink in the model's main runs, so any that stays shuts the face, and limits the growth by assumption. A lack of deposition by the precursor alone, or a window's upper end, is therefore no sign that it's stable. In the other limit, if its carbon can also become graphite with no barrier, which may be too easy, the precursor alone first goes on depositing at 275 °C in rev-vdW-DF2. Only bare C atoms and chains become graphite, so any other fragments can jam the face, and delay that by over 100 K. RhO2 leaves as fast as its vapour pressure in the model allows at 350 to 450 °C in RPBE. That rate is an upper bound, and the pressure can be several powers of ten off, so any etching, onset or end of growth there is unsure. Up to 400 °C the film is etched as RhO2 in only some functionals (375 to 400 °C in RPBE), so that may be their error. At 375 °C that gas's vapour pressure is about 1e-17 Pa in rev-vdW-DF2, 1e-23 Pa in r²SCAN+rVV10, 1e-18 Pa in optB88-vdW and 1e-5 Pa in RPBE. Near or below the simulated amounts of O*, DFT's layers rebuild the face or react, so their saturation is unsure, and a real face may go on reacting.", "rev-vdW-DF2": 448.0, "r²SCAN+rVV10": 498.0, "optB88-vdW": 448.0}, {"member": "Rh(EtCp)(cod)", "note": "None up to 923 K in RPBE. With shared crowding, 673 K. At 275 °C rev-vdW-DF2 favours solid C after Rh(EtCp)(cod), by 0.76 eV an atom; and RhO2 after O3, by 0.46 eV an atom. The model keeps such atoms on top, for another dose to remove, so a real film may be less pure, or that solid. The precursor's carbon has no sink in the model's main runs, so any that stays shuts the face, and limits the growth by assumption. A lack of deposition by the precursor alone, or a window's upper end, is therefore no sign that it's stable. In the other limit, if its carbon can also become graphite with no barrier, which may be too easy, the precursor alone first goes on depositing at 275 °C in rev-vdW-DF2. Only bare C atoms and chains become graphite, so any other fragments can jam the face, and delay that by over 100 K. RhO2 leaves as fast as its vapour pressure in the model allows at 350 to 450 °C in RPBE. That rate is an upper bound, and the pressure can be several powers of ten off, so any etching, onset or end of growth there is unsure. Up to 400 °C the film is etched as RhO2 in only some functionals (375 to 400 °C in RPBE), so that may be their error. At 375 °C that gas's vapour pressure is about 1e-17 Pa in rev-vdW-DF2, 1e-23 Pa in r²SCAN+rVV10, 1e-18 Pa in optB88-vdW and 1e-5 Pa in RPBE. Near or below the simulated amounts of O*, DFT's layers rebuild the face or react, so their saturation is unsure, and a real face may go on reacting.", "rev-vdW-DF2": 423.0, "r²SCAN+rVV10": 448.0, "optB88-vdW": 448.0}, {"member": "Rh(MeCp)(chd)", "note": "None up to 923 K in RPBE. With shared crowding, 623 K. At 300 °C rev-vdW-DF2 favours solid C after Rh(MeCp)(chd), by 0.67 eV an atom; and RhO2 after O3, by 0.44 eV an atom. The model keeps such atoms on top, for another dose to remove, so a real film may be less pure, or that solid. The precursor's carbon has no sink in the model's main runs, so any that stays shuts the face, and limits the growth by assumption. A lack of deposition by the precursor alone, or a window's upper end, is therefore no sign that it's stable. In the other limit, if its carbon can also become graphite with no barrier, which may be too easy, the precursor alone first goes on depositing at 275 °C in rev-vdW-DF2. Only bare C atoms and chains become graphite, so any other fragments can jam the face, and delay that by over 100 K. RhO2 leaves as fast as its vapour pressure in the model allows at 350 to 450 °C in RPBE. That rate is an upper bound, and the pressure can be several powers of ten off, so any etching, onset or end of growth there is unsure. At 225 °C in r²SCAN+rVV10 the cycles don't settle, but swing, and their mean is given. Such swings need the model's uniform layer, and may not be real. Up to 400 °C the film is etched as RhO2 in only some functionals (375 to 400 °C in RPBE), so that may be their error. At 375 °C that gas's vapour pressure is about 1e-17 Pa in rev-vdW-DF2, 1e-23 Pa in r²SCAN+rVV10, 1e-18 Pa in optB88-vdW and 1e-5 Pa in RPBE. Near or below the simulated amounts of O*, DFT's layers rebuild the face or react, so their saturation is unsure, and a real face may go on reacting.", "rev-vdW-DF2": 473.0, "r²SCAN+rVV10": 498.0, "optB88-vdW": 473.0}, {"member": "Rh(acac)(CO)2", "note": "With shared crowding, 673 K. At 250 °C rev-vdW-DF2 favours solid C after Rh(acac)(CO)2, by 0.76 eV an atom; and RhO2 after O3, by 0.48 eV an atom. The model keeps such atoms on top, for another dose to remove, so a real film may be less pure, or that solid. The precursor's carbon has no sink in the model's main runs, so any that stays shuts the face, and limits the growth by assumption. A lack of deposition by the precursor alone, or a window's upper end, is therefore no sign that it's stable. Only bare C atoms and chains become graphite, so any other fragments can jam the face, and delay that by over 100 K. RhO2 leaves as fast as its vapour pressure in the model allows at 350 to 450 °C in RPBE. That rate is an upper bound, and the pressure can be several powers of ten off, so any etching, onset or end of growth there is unsure. At 100 °C in rev-vdW-DF2 the cycles don't settle, but swing, and their mean is given. Such swings need the model's uniform layer, and may not be real. Up to 400 °C the film is etched as RhO2 in only some functionals (400 °C in RPBE), so that may be their error. At 400 °C that gas's vapour pressure is about 1e-16 Pa in rev-vdW-DF2, 1e-21 Pa in r²SCAN+rVV10, 1e-17 Pa in optB88-vdW and 1e-4 Pa in RPBE. Near or below the simulated amounts of C* and O*, DFT's layers rebuild the face or react, so their saturation is unsure, and a real face may go on reacting.", "rev-vdW-DF2": 373.0, "r²SCAN+rVV10": 348.0, "optB88-vdW": 448.0, "RPBE": 373.0}, {"member": "Rh(acac)(cod)", "note": "None up to 923 K in RPBE. With shared crowding, 573 K. At 275 °C rev-vdW-DF2 favours solid C after Rh(acac)(cod), by 0.50 eV an atom; and RhO2 after O3, by 0.46 eV an atom. The model keeps such atoms on top, for another dose to remove, so a real film may be less pure, or that solid. The precursor's carbon has no sink in the model's main runs, so any that stays shuts the face, and limits the growth by assumption. A lack of deposition by the precursor alone, or a window's upper end, is therefore no sign that it's stable. In the other limit, if its carbon can also become graphite with no barrier, which may be too easy, the precursor alone first goes on depositing at 275 °C in rev-vdW-DF2. Only bare C atoms and chains become graphite, so any other fragments can jam the face, and delay that by over 100 K. RhO2 leaves as fast as its vapour pressure in the model allows at 350 to 450 °C in RPBE. That rate is an upper bound, and the pressure can be several powers of ten off, so any etching, onset or end of growth there is unsure. Up to 400 °C the film is etched as RhO2 in only some functionals (375 to 400 °C in RPBE), so that may be their error. At 375 °C that gas's vapour pressure is about 1e-17 Pa in rev-vdW-DF2, 1e-23 Pa in r²SCAN+rVV10, 1e-18 Pa in optB88-vdW and 1e-5 Pa in RPBE. Near or below the simulated amounts of O*, DFT's layers rebuild the face or react, so their saturation is unsure, and a real face may go on reacting.", "rev-vdW-DF2": 423.0, "r²SCAN+rVV10": 448.0, "optB88-vdW": 423.0}, {"member": "Rh(acac)3", "note": "None up to 923 K in RPBE. With shared crowding, 848 K. The cycles already deposit from 398 K in rev-vdW-DF2 (solid RhO2), and only the favouring of that solid keeps this from counting. How much of it would form wasn't calculated. At 275 °C rev-vdW-DF2 favours solid C after Rh(acac)3, by 0.67 eV an atom; and RhO2 after O3, by 0.46 eV an atom. The model keeps such atoms on top, for another dose to remove, so a real film may be less pure, or that solid. The precursor's carbon has no sink in the model's main runs, so any that stays shuts the face, and limits the growth by assumption. A lack of deposition by the precursor alone, or a window's upper end, is therefore no sign that it's stable. In the other limit, if its carbon can also become graphite with no barrier, which may be too easy, the precursor alone first goes on depositing at 225 °C in rev-vdW-DF2. Only bare C atoms and chains become graphite, so any other fragments can jam the face, and delay that by over 100 K. RhO2 leaves as fast as its vapour pressure in the model allows at 350 to 450 °C in RPBE. That rate is an upper bound, and the pressure can be several powers of ten off, so any etching, onset or end of growth there is unsure. Up to 400 °C the film is etched as RhO2 in only some functionals (375 to 400 °C in RPBE), so that may be their error. At 375 °C that gas's vapour pressure is about 1e-17 Pa in rev-vdW-DF2, 1e-23 Pa in r²SCAN+rVV10, 1e-18 Pa in optB88-vdW and 1e-5 Pa in RPBE. Near or below the simulated amounts of O*, DFT's layers rebuild the face or react, so their saturation is unsure, and a real face may go on reacting.", "rev-vdW-DF2": 423.0, "r²SCAN+rVV10": 423.0, "optB88-vdW": 423.0}, {"member": "Rh(cod)Cp", "note": "None up to 923 K in RPBE. With shared crowding, 673 K. At 300 °C rev-vdW-DF2 favours solid C after Rh(cod)Cp, by 0.60 eV an atom; and RhO2 after O3, by 0.44 eV an atom. The model keeps such atoms on top, for another dose to remove, so a real film may be less pure, or that solid. The precursor's carbon has no sink in the model's main runs, so any that stays shuts the face, and limits the growth by assumption. A lack of deposition by the precursor alone, or a window's upper end, is therefore no sign that it's stable. In the other limit, if its carbon can also become graphite with no barrier, which may be too easy, the precursor alone first goes on depositing at 275 °C in rev-vdW-DF2. Only bare C atoms and chains become graphite, so any other fragments can jam the face, and delay that by over 100 K. RhO2 leaves as fast as its vapour pressure in the model allows at 350 to 450 °C in RPBE. That rate is an upper bound, and the pressure can be several powers of ten off, so any etching, onset or end of growth there is unsure. Up to 400 °C the film is etched as RhO2 in only some functionals (375 to 400 °C in RPBE), so that may be their error. At 375 °C that gas's vapour pressure is about 1e-17 Pa in rev-vdW-DF2, 1e-23 Pa in r²SCAN+rVV10, 1e-18 Pa in optB88-vdW and 1e-5 Pa in RPBE. Near or below the simulated amounts of O*, DFT's layers rebuild the face or react, so their saturation is unsure, and a real face may go on reacting.", "rev-vdW-DF2": 448.0, "r²SCAN+rVV10": 473.0, "optB88-vdW": 448.0}, {"member": "Rh(hfac)(CO)2", "note": "None up to 923 K in rev-vdW-DF2, optB88-vdW and RPBE. With shared crowding, 648 K. The cycles already deposit from 598 K in r²SCAN+rVV10 (solid Rh2O3), and only the favouring of that solid keeps this from counting. How much of it would form wasn't calculated. Its outcome depends on steps whose tops weren't found. The precursor's carbon has no sink in the model's main runs, so any that stays shuts the face, and limits the growth by assumption. A lack of deposition by the precursor alone, or a window's upper end, is therefore no sign that it's stable. In the other limit, if its carbon can also become graphite with no barrier, which may be too easy, the precursor alone still stops up to 650 °C in rev-vdW-DF2. Other residues, or fragments that don't reach bare C, can still shut the face, so that is no sign of stability either. RhO2 leaves as fast as its vapour pressure in the model allows at 350 to 450 °C in RPBE. That rate is an upper bound, and the pressure can be several powers of ten off, so any etching, onset or end of growth there is unsure. Up to 400 °C the film is etched as RhO2 in only some functionals (375 to 400 °C in RPBE), so that may be their error. At 375 °C that gas's vapour pressure is about 1e-17 Pa in rev-vdW-DF2, 1e-23 Pa in r²SCAN+rVV10, 1e-18 Pa in optB88-vdW and 1e-5 Pa in RPBE. Near or below the simulated amounts of O*, DFT's layers rebuild the face or react, so their saturation is unsure, and a real face may go on reacting.", "r²SCAN+rVV10": 623.0}, {"member": "RhCp(CO)2", "note": "With shared crowding, 623 K. At 300 °C rev-vdW-DF2 favours solid C after RhCp(CO)2, by 0.84 eV an atom; and RhO2 after O3, by 0.44 eV an atom. The model keeps such atoms on top, for another dose to remove, so a real film may be less pure, or that solid. As the precursor lands, a ligand already lets go of much of its hold on the metal, so its binding includes that, and its first barriers aren't those of the whole molecule. Whether a search finds such a form is partly chance, and can make similar precursors' binding differ by over 2 eV. The precursor's carbon has no sink in the model's main runs, so any that stays shuts the face, and limits the growth by assumption. A lack of deposition by the precursor alone, or a window's upper end, is therefore no sign that it's stable. In the other limit, if its carbon can also become graphite with no barrier, which may be too easy, the precursor alone first goes on depositing at 250 °C in rev-vdW-DF2. Only bare C atoms and chains become graphite, so any other fragments can jam the face, and delay that by over 100 K. RhO2 leaves as fast as its vapour pressure in the model allows at 350 to 450 °C in RPBE. That rate is an upper bound, and the pressure can be several powers of ten off, so any etching, onset or end of growth there is unsure. At 150 °C in r²SCAN+rVV10 the cycles don't settle, but swing, and their mean is given. Such swings need the model's uniform layer, and may not be real. Up to 400 °C the film is etched as RhO2 in only some functionals (400 °C in RPBE), so that may be their error. At 400 °C that gas's vapour pressure is about 1e-16 Pa in rev-vdW-DF2, 1e-21 Pa in r²SCAN+rVV10, 1e-17 Pa in optB88-vdW and 1e-4 Pa in RPBE. Near or below the simulated amounts of O*, DFT's layers rebuild the face or react, so their saturation is unsure, and a real face may go on reacting.", "rev-vdW-DF2": 448.0, "r²SCAN+rVV10": 448.0, "optB88-vdW": 448.0, "RPBE": 448.0}, {"member": "[RhCl(CO)2]2", "note": "At 200 °C rev-vdW-DF2 favours solid RhO2 after O3, by 0.52 eV an atom. The model keeps such atoms on top, for another dose to remove, so a real film may be less pure, or that solid. The precursor's carbon has no sink in the model's main runs, so any that stays shuts the face, and limits the growth by assumption. A lack of deposition by the precursor alone, or a window's upper end, is therefore no sign that it's stable. In the other limit, if its carbon can also become graphite with no barrier, which may be too easy, the precursor alone first goes on depositing at 200 °C in rev-vdW-DF2. Only bare C atoms and chains become graphite, so any other fragments can jam the face, and delay that by over 100 K. RhCl3 (which is assumed to be as volatile as RhI3) or RhO2 leaves as fast as its vapour pressure in the model allows at 475 to 575 °C in rev-vdW-DF2; 550 to 650 °C in r²SCAN+rVV10; 525 to 650 °C in optB88-vdW; 350 to 450 °C in RPBE. That rate is an upper bound, and the pressure can be several powers of ten off, so any etching, onset or end of growth there is unsure. Near or below the simulated amounts of O*, DFT's layers rebuild the face or react, so their saturation is unsure, and a real face may go on reacting.", "rev-vdW-DF2": 448.0, "r²SCAN+rVV10": 473.0, "optB88-vdW": 473.0, "RPBE": 423.0}, {"member": "[RhCl(PF3)2]2", "note": "The cycles already deposit from 623 K in rev-vdW-DF2 (solid RhO2) and 648 K in optB88-vdW (solid RhO2), and only the favouring of that solid keeps this from counting. How much of it would form wasn't calculated. RhO2 leaves as fast as its vapour pressure in the model allows at 350 to 450 °C in RPBE. That rate is an upper bound, and the pressure can be several powers of ten off, so any etching, onset or end of growth there is unsure. Near or below the simulated amounts of O*, DFT's layers rebuild the face or react, so their saturation is unsure, and a real face may go on reacting.", "rev-vdW-DF2": 698.0, "r²SCAN+rVV10": 623.0, "optB88-vdW": 748.0, "RPBE": 548.0}], "agreement": {"margin": 25.0, "all methods but RPBE": {"on_each_member's_sign": {"agree": 15, "disagree": 0}, "on_each_pair's_order": {"agree": 48, "disagree": 0, "too_close_to_tell": 57}}, "all methods": {"on_each_member's_sign": {"agree": 15, "disagree": 0}, "on_each_pair's_order": {"agree": 47, "disagree": 0, "too_close_to_tell": 58}}, "rev-vdW-DF2 against r²SCAN+rVV10": {"on_each_member's_sign": {"agree": 15, "disagree": 0}, "on_each_pair's_order": {"agree": 60, "disagree": 0, "too_close_to_tell": 45}, "mean_difference": -8.33, "mean_absolute_difference_as_percent_of_the_mean_size": 4.9, "mean_absolute_difference_in_changes_between_members_as_percent_of_their_mean_size": 34.4}, "optB88-vdW against r²SCAN+rVV10": {"on_each_member's_sign": {"agree": 15, "disagree": 0}, "on_each_pair's_order": {"agree": 51, "disagree": 0, "too_close_to_tell": 54}, "mean_difference": 8.33, "mean_absolute_difference_as_percent_of_the_mean_size": 5.7, "mean_absolute_difference_in_changes_between_members_as_percent_of_their_mean_size": 51.7}, "RPBE against r²SCAN+rVV10": {"on_each_member's_sign": {"agree": 8, "disagree": 0}, "on_each_pair's_order": {"agree": 19, "disagree": 0, "too_close_to_tell": 9}, "mean_difference": 0.0, "mean_absolute_difference_as_percent_of_the_mean_size": 7.3, "mean_absolute_difference_in_changes_between_members_as_percent_of_their_mean_size": 45.7}}}, {"quantity": "the lowest temperature at which the precursor by itself goes on depositing its metal, or a carbide, nitride, oxide or phosphide of it, in K", "methods_and_checks": ["Our own mean-field simulations of thermal ALD on one face of the film, every 25 °C from 50 to 650 °C, with rate constants from plane-wave DFT: rev-vdW-DF2's structures and vibrations, and each functional's single points. Doses are 10 Pa of the precursor for 2 s and 100 Pa of each co-reactant for 10 s. optB88-vdW is close kin to rev-vdW-DF2, and RPBE has no dispersion, which can give a molecule a false barrier to landing. The model has only the film's own surface and buries free carbon only where a quantity says so, so it can miss the decomposition that ends a real window. It assumes that by-products never return, so that an uphill cycle can run, that a dose of Si or B limits itself, and that just one layer of a compound film can react in a cycle, and mixes freely. It also assumes that H and a co-reactant's own species don't crowd the precursor's, though in DFT's layers they do. Many windows rest on that, so a note gives rev-vdW-DF2's value with shared crowding where it differs. Each cycle has its own list of steps, whose choice can change a carbon-bearing precursor's growth hundreds of times, and decide whether there is any. A full layer can jam, since a step's products need their whole size in it, which can give a false lack of growth. Growth can be very sensitive to those sizes: making one residue 7% smaller cut one cycle's a hundredfold, and giving fragments that differ only in H their own sizes, in place of one, moved some onsets by over 200 K, in several functionals alike. Growth counts as the film's where it's near its composition, the precursor doesn't go on depositing with its residues, and no one foreign solid stays favoured, with over one atom a nm² of its foreign elements on the face, through all the doses (in unlimited growth, the precursor's) of the last cycle, or of most of the last ones where they swing. One usually is after some dose, so a real film may be impure. Growth doesn't count as self-limited where a longer dose of the precursor, or of a co-reactant with Al or Zn, was found to raise the deposit steeply, to several layers. All four functionals put every checked deposition from a halide, a carbonyl or RuO4 too far uphill, by about half of its enthalpy's mean size, so a lack of growth, or etching, may be false even where they agree. This model missed our pass mark against published processes (70% of each outcome right, and temperatures within 50 K, better than guessing their median and 75% in order). So did an earlier version, whose cases guided its changes. It ran at its own doses, on flat faces, and is fitted to no case, but wasn't built blind to any. Growth counted, self-limited or not, at any temperature that the paper tried, unless one foreign solid stayed favoured. The figures are rev-vdW-DF2's. Its new cases are too few for a pass. Of 6 processes that grew the metal, it grew it in 3, but all of those are just old cases with one more dose. In 6 that grew an oxide or a nitride, it grew no metal, but nothing else either. For 7 precursors, its temperatures of decomposition were a mean 219 K from the published ones (42% of the absolute temperature; +162 K with its sign), or 120 K (23%; +40 K) if their carbon can become graphite, against 85 K for guessing their median. Many of the published ones are only upper bounds, and one is disputed. On the old cases, which are no test of the changes, it grew the metal in 19 of the 24 that did (RPBE in 4, and rev-vdW-DF2 in 2 if every adsorbate crowds every other), and wrongly in 3 of the 11 that didn't. It was off by 78 K (16%; +58 K) in 18 lowest reported temperatures of growth, against 47 K for guessing, and by 267 K (50%; +255 K) in 8 of decomposition, or 126 K (24%; +37 K) with graphite, against 86 K. Temperatures outside 50 to 650 °C count as those ends, and without graphite 9 of the 15 precursors didn't decompose below 650 °C. Most of the processes that grew the metal burn the ligands of Ru, Rh or Ir, and none confirms the model's growth from a chloride, or of a silicide or an aluminide. The model also missed our pass mark on published processes for Co, Cu, Ni, Pt, W and four nitrides, with no silicide or aluminide among them. They were listed beforehand, but the model was then changed after runs on closely related cycles, and a few weren't calculated. In rev-vdW-DF2 it grew the metal in 13 of 15 that did (7 if every adsorbate crowds every other, and 4 in RPBE), though two of those were only a Cu precursor's own decomposition. The count stayed at 13 until more of nitrogen's steps were added, which made it 14, but that came after these results had been seen, so the gain is no test. It grew the metal in just 2 of 12 more that had been set aside as poorer tests. It grew a conducting nitride in 2 of 10 that did, and only from 450 °C. Of 28 that gave an oxide, another nitride or nothing, it wrongly grew the conductor in 11 (4 with that crowding), and nothing in 14. With O₂ or O₃ as the only co-reactant, all 12 processes of Co, Cu, Ni and W really gave oxides, but it gave the metal in 7. It was off by a mean 122 K (23% of the absolute temperature; +89 K with its sign) in 11 lowest reported temperatures of growth, most of all on the nitrides, against 79 K for guessing their median. In 11 temperatures of decomposition, many only bounds and none on Cu or Ni, it was off by 264 K (51%; +264 K), or 135 K (26%; +84 K) with graphite, against 66 K. Those figures count as 650 °C the 2 that didn't grow below that, and the 7 that didn't decompose (1 with graphite)."], "members": [{"member": "Rh(C2H4)2(acac)", "note": "No temperature can be given in rev-vdW-DF2, r²SCAN+rVV10, optB88-vdW and RPBE. The precursor's carbon has no sink in the model's main runs, so any that stays shuts the face, and limits the growth by assumption. A lack of deposition by the precursor alone, or a window's upper end, is therefore no sign that it's stable. In the other limit, if its carbon can also become graphite with no barrier, which may be too easy, the precursor alone first goes on depositing at 175 °C in rev-vdW-DF2. Only bare C atoms and chains become graphite, so any other fragments can jam the face, and delay that by over 100 K. Near or below the simulated amounts of O*, DFT's layers rebuild the face or react, so their saturation is unsure, and a real face may go on reacting."}, {"member": "Rh(C2H4)2Cp", "note": "No temperature can be given in rev-vdW-DF2, r²SCAN+rVV10, optB88-vdW and RPBE. As the precursor lands, a ligand already lets go of much of its hold on the metal, so its binding includes that, and its first barriers aren't those of the whole molecule. Whether a search finds such a form is partly chance, and can make similar precursors' binding differ by over 2 eV. The precursor's carbon has no sink in the model's main runs, so any that stays shuts the face, and limits the growth by assumption. A lack of deposition by the precursor alone, or a window's upper end, is therefore no sign that it's stable. In the other limit, if its carbon can also become graphite with no barrier, which may be too easy, the precursor alone first goes on depositing at 225 °C in rev-vdW-DF2. Only bare C atoms and chains become graphite, so any other fragments can jam the face, and delay that by over 100 K."}, {"member": "Rh(CH2CHCH2)(CO)2", "note": "No temperature can be given in rev-vdW-DF2, r²SCAN+rVV10, optB88-vdW and RPBE. The precursor's carbon has no sink in the model's main runs, so any that stays shuts the face, and limits the growth by assumption. A lack of deposition by the precursor alone, or a window's upper end, is therefore no sign that it's stable. In the other limit, if its carbon can also become graphite with no barrier, which may be too easy, the precursor alone first goes on depositing at 175 °C in rev-vdW-DF2. Only bare C atoms and chains become graphite, so any other fragments can jam the face, and delay that by over 100 K. Near or below the simulated amounts of C* and O*, DFT's layers rebuild the face or react, so their saturation is unsure, and a real face may go on reacting."}, {"member": "Rh(CH2CHCH2)3", "note": "No temperature can be given in rev-vdW-DF2, r²SCAN+rVV10, optB88-vdW and RPBE. As the precursor lands, a ligand already lets go of much of its hold on the metal, so its binding includes that, and its first barriers aren't those of the whole molecule. Whether a search finds such a form is partly chance, and can make similar precursors' binding differ by over 2 eV. The precursor's carbon has no sink in the model's main runs, so any that stays shuts the face, and limits the growth by assumption. A lack of deposition by the precursor alone, or a window's upper end, is therefore no sign that it's stable. In the other limit, if its carbon can also become graphite with no barrier, which may be too easy, the precursor alone first goes on depositing at 200 °C in rev-vdW-DF2. Only bare C atoms and chains become graphite, so any other fragments can jam the face, and delay that by over 100 K. Near or below the simulated amounts of C*, DFT's layers rebuild the face or react, so their saturation is unsure, and a real face may go on reacting."}, {"member": "Rh(CH2CHCHCH2)Cp", "note": "No temperature can be given in rev-vdW-DF2, r²SCAN+rVV10, optB88-vdW and RPBE. As the precursor lands, a ligand already lets go of much of its hold on the metal, so its binding includes that, and its first barriers aren't those of the whole molecule. Whether a search finds such a form is partly chance, and can make similar precursors' binding differ by over 2 eV. The precursor's carbon has no sink in the model's main runs, so any that stays shuts the face, and limits the growth by assumption. A lack of deposition by the precursor alone, or a window's upper end, is therefore no sign that it's stable. In the other limit, if its carbon can also become graphite with no barrier, which may be too easy, the precursor alone first goes on depositing at 275 °C in rev-vdW-DF2. Only bare C atoms and chains become graphite, so any other fragments can jam the face, and delay that by over 100 K."}, {"member": "Rh(EtCp)(chd)", "note": "No temperature can be given in rev-vdW-DF2, r²SCAN+rVV10, optB88-vdW and RPBE. The precursor's carbon has no sink in the model's main runs, so any that stays shuts the face, and limits the growth by assumption. A lack of deposition by the precursor alone, or a window's upper end, is therefore no sign that it's stable. In the other limit, if its carbon can also become graphite with no barrier, which may be too easy, the precursor alone first goes on depositing at 275 °C in rev-vdW-DF2. Only bare C atoms and chains become graphite, so any other fragments can jam the face, and delay that by over 100 K."}, {"member": "Rh(EtCp)(cod)", "note": "No temperature can be given in rev-vdW-DF2, r²SCAN+rVV10, optB88-vdW and RPBE. The precursor's carbon has no sink in the model's main runs, so any that stays shuts the face, and limits the growth by assumption. A lack of deposition by the precursor alone, or a window's upper end, is therefore no sign that it's stable. In the other limit, if its carbon can also become graphite with no barrier, which may be too easy, the precursor alone first goes on depositing at 275 °C in rev-vdW-DF2. Only bare C atoms and chains become graphite, so any other fragments can jam the face, and delay that by over 100 K."}, {"member": "Rh(MeCp)(chd)", "note": "No temperature can be given in rev-vdW-DF2, r²SCAN+rVV10, optB88-vdW and RPBE. The precursor's carbon has no sink in the model's main runs, so any that stays shuts the face, and limits the growth by assumption. A lack of deposition by the precursor alone, or a window's upper end, is therefore no sign that it's stable. In the other limit, if its carbon can also become graphite with no barrier, which may be too easy, the precursor alone first goes on depositing at 275 °C in rev-vdW-DF2. Only bare C atoms and chains become graphite, so any other fragments can jam the face, and delay that by over 100 K."}, {"member": "Rh(acac)(CO)2", "note": "No temperature can be given in rev-vdW-DF2, r²SCAN+rVV10, optB88-vdW and RPBE. The precursor's carbon has no sink in the model's main runs, so any that stays shuts the face, and limits the growth by assumption. A lack of deposition by the precursor alone, or a window's upper end, is therefore no sign that it's stable. Only bare C atoms and chains become graphite, so any other fragments can jam the face, and delay that by over 100 K. Near or below the simulated amounts of C* and O*, DFT's layers rebuild the face or react, so their saturation is unsure, and a real face may go on reacting."}, {"member": "Rh(acac)(cod)", "note": "No temperature can be given in rev-vdW-DF2, r²SCAN+rVV10, optB88-vdW and RPBE. The precursor's carbon has no sink in the model's main runs, so any that stays shuts the face, and limits the growth by assumption. A lack of deposition by the precursor alone, or a window's upper end, is therefore no sign that it's stable. In the other limit, if its carbon can also become graphite with no barrier, which may be too easy, the precursor alone first goes on depositing at 275 °C in rev-vdW-DF2. Only bare C atoms and chains become graphite, so any other fragments can jam the face, and delay that by over 100 K. Near or below the simulated amounts of O*, DFT's layers rebuild the face or react, so their saturation is unsure, and a real face may go on reacting."}, {"member": "Rh(acac)3", "note": "No temperature can be given in rev-vdW-DF2, r²SCAN+rVV10, optB88-vdW and RPBE. The precursor's carbon has no sink in the model's main runs, so any that stays shuts the face, and limits the growth by assumption. A lack of deposition by the precursor alone, or a window's upper end, is therefore no sign that it's stable. In the other limit, if its carbon can also become graphite with no barrier, which may be too easy, the precursor alone first goes on depositing at 225 °C in rev-vdW-DF2. Only bare C atoms and chains become graphite, so any other fragments can jam the face, and delay that by over 100 K. Near or below the simulated amounts of O*, DFT's layers rebuild the face or react, so their saturation is unsure, and a real face may go on reacting."}, {"member": "Rh(cod)Cp", "note": "No temperature can be given in rev-vdW-DF2, r²SCAN+rVV10, optB88-vdW and RPBE. The precursor's carbon has no sink in the model's main runs, so any that stays shuts the face, and limits the growth by assumption. A lack of deposition by the precursor alone, or a window's upper end, is therefore no sign that it's stable. In the other limit, if its carbon can also become graphite with no barrier, which may be too easy, the precursor alone first goes on depositing at 275 °C in rev-vdW-DF2. Only bare C atoms and chains become graphite, so any other fragments can jam the face, and delay that by over 100 K."}, {"member": "Rh(hfac)(CO)2", "note": "No temperature can be given in rev-vdW-DF2, r²SCAN+rVV10, optB88-vdW and RPBE. Its outcome depends on steps whose tops weren't found. The precursor's carbon has no sink in the model's main runs, so any that stays shuts the face, and limits the growth by assumption. A lack of deposition by the precursor alone, or a window's upper end, is therefore no sign that it's stable. In the other limit, if its carbon can also become graphite with no barrier, which may be too easy, the precursor alone still stops up to 650 °C in rev-vdW-DF2. Other residues, or fragments that don't reach bare C, can still shut the face, so that is no sign of stability either. Near or below the simulated amounts of O*, DFT's layers rebuild the face or react, so their saturation is unsure, and a real face may go on reacting."}, {"member": "RhCp(CO)2", "note": "No temperature can be given in rev-vdW-DF2, r²SCAN+rVV10, optB88-vdW and RPBE. As the precursor lands, a ligand already lets go of much of its hold on the metal, so its binding includes that, and its first barriers aren't those of the whole molecule. Whether a search finds such a form is partly chance, and can make similar precursors' binding differ by over 2 eV. The precursor's carbon has no sink in the model's main runs, so any that stays shuts the face, and limits the growth by assumption. A lack of deposition by the precursor alone, or a window's upper end, is therefore no sign that it's stable. In the other limit, if its carbon can also become graphite with no barrier, which may be too easy, the precursor alone first goes on depositing at 250 °C in rev-vdW-DF2. Only bare C atoms and chains become graphite, so any other fragments can jam the face, and delay that by over 100 K. Near or below the simulated amounts of O*, DFT's layers rebuild the face or react, so their saturation is unsure, and a real face may go on reacting."}, {"member": "[RhCl(CO)2]2", "note": "The precursor's carbon has no sink in the model's main runs, so any that stays shuts the face, and limits the growth by assumption. A lack of deposition by the precursor alone, or a window's upper end, is therefore no sign that it's stable. In the other limit, if its carbon can also become graphite with no barrier, which may be too easy, the precursor alone first goes on depositing at 200 °C in rev-vdW-DF2. Only bare C atoms and chains become graphite, so any other fragments can jam the face, and delay that by over 100 K. RhCl3 (which is assumed to be as volatile as RhI3) leaves as fast as its vapour pressure in the model allows at 475 to 575 °C in rev-vdW-DF2; 550 to 650 °C in r²SCAN+rVV10; 525 to 650 °C in optB88-vdW. That rate is an upper bound, and the pressure can be several powers of ten off, so any etching, onset or end of growth there is unsure. Near or below the simulated amounts of O*, DFT's layers rebuild the face or react, so their saturation is unsure, and a real face may go on reacting.", "rev-vdW-DF2": 473.0, "r²SCAN+rVV10": 548.0, "optB88-vdW": 473.0, "RPBE": 448.0}, {"member": "[RhCl(PF3)2]2", "rev-vdW-DF2": 623.0, "r²SCAN+rVV10": 698.0, "optB88-vdW": 648.0, "RPBE": 598.0}], "agreement": {"margin": 25.0, "all methods but RPBE": {"on_each_member's_sign": {"agree": 2, "disagree": 0}, "on_each_pair's_order": {"agree": 1, "disagree": 0}}, "all methods": {"on_each_member's_sign": {"agree": 2, "disagree": 0}, "on_each_pair's_order": {"agree": 1, "disagree": 0}}, "r²SCAN+rVV10 against rev-vdW-DF2": {"on_each_member's_sign": {"agree": 2, "disagree": 0}, "on_each_pair's_order": {"agree": 1, "disagree": 0}, "mean_absolute_difference_as_percent_of_the_mean_size": 13.7, "mean_absolute_difference_in_changes_between_members_as_percent_of_their_mean_size": 0.0}, "optB88-vdW against rev-vdW-DF2": {"on_each_member's_sign": {"agree": 2, "disagree": 0}, "on_each_pair's_order": {"agree": 1, "disagree": 0}, "mean_difference": 12.5, "mean_absolute_difference_as_percent_of_the_mean_size": 2.3, "mean_absolute_difference_in_changes_between_members_as_percent_of_their_mean_size": 16.7}, "RPBE against rev-vdW-DF2": {"on_each_member's_sign": {"agree": 2, "disagree": 0}, "on_each_pair's_order": {"agree": 1, "disagree": 0}, "mean_difference": -25.0, "mean_absolute_difference_as_percent_of_the_mean_size": 4.6, "mean_absolute_difference_in_changes_between_members_as_percent_of_their_mean_size": 0.0}}}, {"quantity": "the lowest temperature at which one dose of the precursor by itself leaves a C atom a nm² in broken ligands, in K", "methods_and_checks": ["Our own mean-field simulations of thermal ALD on one face of the film, every 25 °C from 50 to 650 °C, with rate constants from plane-wave DFT: rev-vdW-DF2's structures and vibrations, and each functional's single points. Doses are 10 Pa of the precursor for 2 s and 100 Pa of each co-reactant for 10 s. optB88-vdW is close kin to rev-vdW-DF2, and RPBE has no dispersion, which can give a molecule a false barrier to landing. The model has only the film's own surface and buries free carbon only where a quantity says so, so it can miss the decomposition that ends a real window. It assumes that by-products never return, so that an uphill cycle can run, that a dose of Si or B limits itself, and that just one layer of a compound film can react in a cycle, and mixes freely. It also assumes that H and a co-reactant's own species don't crowd the precursor's, though in DFT's layers they do. Many windows rest on that, so a note gives rev-vdW-DF2's value with shared crowding where it differs. Each cycle has its own list of steps, whose choice can change a carbon-bearing precursor's growth hundreds of times, and decide whether there is any. A full layer can jam, since a step's products need their whole size in it, which can give a false lack of growth. Growth can be very sensitive to those sizes: making one residue 7% smaller cut one cycle's a hundredfold, and giving fragments that differ only in H their own sizes, in place of one, moved some onsets by over 200 K, in several functionals alike. Growth counts as the film's where it's near its composition, the precursor doesn't go on depositing with its residues, and no one foreign solid stays favoured, with over one atom a nm² of its foreign elements on the face, through all the doses (in unlimited growth, the precursor's) of the last cycle, or of most of the last ones where they swing. One usually is after some dose, so a real film may be impure. Growth doesn't count as self-limited where a longer dose of the precursor, or of a co-reactant with Al or Zn, was found to raise the deposit steeply, to several layers. All four functionals put every checked deposition from a halide, a carbonyl or RuO4 too far uphill, by about half of its enthalpy's mean size, so a lack of growth, or etching, may be false even where they agree. This model missed our pass mark against published processes (70% of each outcome right, and temperatures within 50 K, better than guessing their median and 75% in order). So did an earlier version, whose cases guided its changes. It ran at its own doses, on flat faces, and is fitted to no case, but wasn't built blind to any. Growth counted, self-limited or not, at any temperature that the paper tried, unless one foreign solid stayed favoured. The figures are rev-vdW-DF2's. Its new cases are too few for a pass. Of 6 processes that grew the metal, it grew it in 3, but all of those are just old cases with one more dose. In 6 that grew an oxide or a nitride, it grew no metal, but nothing else either. For 7 precursors, its temperatures of decomposition were a mean 219 K from the published ones (42% of the absolute temperature; +162 K with its sign), or 120 K (23%; +40 K) if their carbon can become graphite, against 85 K for guessing their median. Many of the published ones are only upper bounds, and one is disputed. On the old cases, which are no test of the changes, it grew the metal in 19 of the 24 that did (RPBE in 4, and rev-vdW-DF2 in 2 if every adsorbate crowds every other), and wrongly in 3 of the 11 that didn't. It was off by 78 K (16%; +58 K) in 18 lowest reported temperatures of growth, against 47 K for guessing, and by 267 K (50%; +255 K) in 8 of decomposition, or 126 K (24%; +37 K) with graphite, against 86 K. Temperatures outside 50 to 650 °C count as those ends, and without graphite 9 of the 15 precursors didn't decompose below 650 °C. Most of the processes that grew the metal burn the ligands of Ru, Rh or Ir, and none confirms the model's growth from a chloride, or of a silicide or an aluminide. The model also missed our pass mark on published processes for Co, Cu, Ni, Pt, W and four nitrides, with no silicide or aluminide among them. They were listed beforehand, but the model was then changed after runs on closely related cycles, and a few weren't calculated. In rev-vdW-DF2 it grew the metal in 13 of 15 that did (7 if every adsorbate crowds every other, and 4 in RPBE), though two of those were only a Cu precursor's own decomposition. The count stayed at 13 until more of nitrogen's steps were added, which made it 14, but that came after these results had been seen, so the gain is no test. It grew the metal in just 2 of 12 more that had been set aside as poorer tests. It grew a conducting nitride in 2 of 10 that did, and only from 450 °C. Of 28 that gave an oxide, another nitride or nothing, it wrongly grew the conductor in 11 (4 with that crowding), and nothing in 14. With O₂ or O₃ as the only co-reactant, all 12 processes of Co, Cu, Ni and W really gave oxides, but it gave the metal in 7. It was off by a mean 122 K (23% of the absolute temperature; +89 K with its sign) in 11 lowest reported temperatures of growth, most of all on the nitrides, against 79 K for guessing their median. In 11 temperatures of decomposition, many only bounds and none on Cu or Ni, it was off by 264 K (51%; +264 K), or 135 K (26%; +84 K) with graphite, against 66 K. Those figures count as 650 °C the 2 that didn't grow below that, and the 7 that didn't decompose (1 with graphite)."], "members": [{"member": "Rh(C2H4)2(acac)", "note": "None up to 923 K in RPBE. Perhaps lower in rev-vdW-DF2, r²SCAN+rVV10 and optB88-vdW. The precursor's carbon has no sink in the model's main runs, so any that stays shuts the face, and limits the growth by assumption. A lack of deposition by the precursor alone, or a window's upper end, is therefore no sign that it's stable. In the other limit, if its carbon can also become graphite with no barrier, which may be too easy, the precursor alone first goes on depositing at 175 °C in rev-vdW-DF2. Only bare C atoms and chains become graphite, so any other fragments can jam the face, and delay that by over 100 K. Near or below the simulated amounts of O*, DFT's layers rebuild the face or react, so their saturation is unsure, and a real face may go on reacting.", "rev-vdW-DF2": 323.0, "r²SCAN+rVV10": 323.0, "optB88-vdW": 323.0}, {"member": "Rh(C2H4)2Cp", "note": "Perhaps lower in rev-vdW-DF2, r²SCAN+rVV10 and optB88-vdW. As the precursor lands, a ligand already lets go of much of its hold on the metal, so its binding includes that, and its first barriers aren't those of the whole molecule. Whether a search finds such a form is partly chance, and can make similar precursors' binding differ by over 2 eV. The precursor's carbon has no sink in the model's main runs, so any that stays shuts the face, and limits the growth by assumption. A lack of deposition by the precursor alone, or a window's upper end, is therefore no sign that it's stable. In the other limit, if its carbon can also become graphite with no barrier, which may be too easy, the precursor alone first goes on depositing at 225 °C in rev-vdW-DF2. Only bare C atoms and chains become graphite, so any other fragments can jam the face, and delay that by over 100 K.", "rev-vdW-DF2": 323.0, "r²SCAN+rVV10": 323.0, "optB88-vdW": 323.0, "RPBE": 373.0}, {"member": "Rh(CH2CHCH2)(CO)2", "note": "Perhaps lower in rev-vdW-DF2, r²SCAN+rVV10, optB88-vdW and RPBE. The precursor's carbon has no sink in the model's main runs, so any that stays shuts the face, and limits the growth by assumption. A lack of deposition by the precursor alone, or a window's upper end, is therefore no sign that it's stable. In the other limit, if its carbon can also become graphite with no barrier, which may be too easy, the precursor alone first goes on depositing at 175 °C in rev-vdW-DF2. Only bare C atoms and chains become graphite, so any other fragments can jam the face, and delay that by over 100 K. Near or below the simulated amounts of C* and O*, DFT's layers rebuild the face or react, so their saturation is unsure, and a real face may go on reacting.", "rev-vdW-DF2": 323.0, "r²SCAN+rVV10": 323.0, "optB88-vdW": 323.0, "RPBE": 323.0}, {"member": "Rh(CH2CHCH2)3", "note": "Perhaps lower in rev-vdW-DF2, r²SCAN+rVV10, optB88-vdW and RPBE. As the precursor lands, a ligand already lets go of much of its hold on the metal, so its binding includes that, and its first barriers aren't those of the whole molecule. Whether a search finds such a form is partly chance, and can make similar precursors' binding differ by over 2 eV. The precursor's carbon has no sink in the model's main runs, so any that stays shuts the face, and limits the growth by assumption. A lack of deposition by the precursor alone, or a window's upper end, is therefore no sign that it's stable. In the other limit, if its carbon can also become graphite with no barrier, which may be too easy, the precursor alone first goes on depositing at 200 °C in rev-vdW-DF2. Only bare C atoms and chains become graphite, so any other fragments can jam the face, and delay that by over 100 K. Near or below the simulated amounts of C*, DFT's layers rebuild the face or react, so their saturation is unsure, and a real face may go on reacting.", "rev-vdW-DF2": 323.0, "r²SCAN+rVV10": 323.0, "optB88-vdW": 323.0, "RPBE": 323.0}, {"member": "Rh(CH2CHCHCH2)Cp", "note": "Perhaps lower in rev-vdW-DF2, r²SCAN+rVV10, optB88-vdW and RPBE. As the precursor lands, a ligand already lets go of much of its hold on the metal, so its binding includes that, and its first barriers aren't those of the whole molecule. Whether a search finds such a form is partly chance, and can make similar precursors' binding differ by over 2 eV. The precursor's carbon has no sink in the model's main runs, so any that stays shuts the face, and limits the growth by assumption. A lack of deposition by the precursor alone, or a window's upper end, is therefore no sign that it's stable. In the other limit, if its carbon can also become graphite with no barrier, which may be too easy, the precursor alone first goes on depositing at 275 °C in rev-vdW-DF2. Only bare C atoms and chains become graphite, so any other fragments can jam the face, and delay that by over 100 K.", "rev-vdW-DF2": 323.0, "r²SCAN+rVV10": 323.0, "optB88-vdW": 323.0, "RPBE": 323.0}, {"member": "Rh(EtCp)(chd)", "note": "None up to 923 K in RPBE. Perhaps lower in rev-vdW-DF2, r²SCAN+rVV10 and optB88-vdW. The precursor's carbon has no sink in the model's main runs, so any that stays shuts the face, and limits the growth by assumption. A lack of deposition by the precursor alone, or a window's upper end, is therefore no sign that it's stable. In the other limit, if its carbon can also become graphite with no barrier, which may be too easy, the precursor alone first goes on depositing at 275 °C in rev-vdW-DF2. Only bare C atoms and chains become graphite, so any other fragments can jam the face, and delay that by over 100 K.", "rev-vdW-DF2": 323.0, "r²SCAN+rVV10": 323.0, "optB88-vdW": 323.0}, {"member": "Rh(EtCp)(cod)", "note": "Perhaps lower in rev-vdW-DF2, r²SCAN+rVV10 and optB88-vdW. The precursor's carbon has no sink in the model's main runs, so any that stays shuts the face, and limits the growth by assumption. A lack of deposition by the precursor alone, or a window's upper end, is therefore no sign that it's stable. In the other limit, if its carbon can also become graphite with no barrier, which may be too easy, the precursor alone first goes on depositing at 275 °C in rev-vdW-DF2. Only bare C atoms and chains become graphite, so any other fragments can jam the face, and delay that by over 100 K.", "rev-vdW-DF2": 323.0, "r²SCAN+rVV10": 323.0, "optB88-vdW": 323.0, "RPBE": 873.0}, {"member": "Rh(MeCp)(chd)", "note": "None up to 923 K in RPBE. Perhaps lower in rev-vdW-DF2, r²SCAN+rVV10 and optB88-vdW. The precursor's carbon has no sink in the model's main runs, so any that stays shuts the face, and limits the growth by assumption. A lack of deposition by the precursor alone, or a window's upper end, is therefore no sign that it's stable. In the other limit, if its carbon can also become graphite with no barrier, which may be too easy, the precursor alone first goes on depositing at 275 °C in rev-vdW-DF2. Only bare C atoms and chains become graphite, so any other fragments can jam the face, and delay that by over 100 K.", "rev-vdW-DF2": 323.0, "r²SCAN+rVV10": 323.0, "optB88-vdW": 323.0}, {"member": "Rh(acac)(CO)2", "note": "Perhaps lower in rev-vdW-DF2, r²SCAN+rVV10, optB88-vdW and RPBE. The precursor's carbon has no sink in the model's main runs, so any that stays shuts the face, and limits the growth by assumption. A lack of deposition by the precursor alone, or a window's upper end, is therefore no sign that it's stable. Only bare C atoms and chains become graphite, so any other fragments can jam the face, and delay that by over 100 K. Near or below the simulated amounts of C* and O*, DFT's layers rebuild the face or react, so their saturation is unsure, and a real face may go on reacting.", "rev-vdW-DF2": 323.0, "r²SCAN+rVV10": 323.0, "optB88-vdW": 323.0, "RPBE": 323.0}, {"member": "Rh(acac)(cod)", "note": "None up to 923 K in RPBE. Perhaps lower in rev-vdW-DF2, r²SCAN+rVV10 and optB88-vdW. The precursor's carbon has no sink in the model's main runs, so any that stays shuts the face, and limits the growth by assumption. A lack of deposition by the precursor alone, or a window's upper end, is therefore no sign that it's stable. In the other limit, if its carbon can also become graphite with no barrier, which may be too easy, the precursor alone first goes on depositing at 275 °C in rev-vdW-DF2. Only bare C atoms and chains become graphite, so any other fragments can jam the face, and delay that by over 100 K. Near or below the simulated amounts of O*, DFT's layers rebuild the face or react, so their saturation is unsure, and a real face may go on reacting.", "rev-vdW-DF2": 323.0, "r²SCAN+rVV10": 323.0, "optB88-vdW": 323.0}, {"member": "Rh(acac)3", "note": "None up to 923 K in RPBE. Perhaps lower in rev-vdW-DF2, r²SCAN+rVV10 and optB88-vdW. The precursor's carbon has no sink in the model's main runs, so any that stays shuts the face, and limits the growth by assumption. A lack of deposition by the precursor alone, or a window's upper end, is therefore no sign that it's stable. In the other limit, if its carbon can also become graphite with no barrier, which may be too easy, the precursor alone first goes on depositing at 225 °C in rev-vdW-DF2. Only bare C atoms and chains become graphite, so any other fragments can jam the face, and delay that by over 100 K. Near or below the simulated amounts of O*, DFT's layers rebuild the face or react, so their saturation is unsure, and a real face may go on reacting.", "rev-vdW-DF2": 323.0, "r²SCAN+rVV10": 323.0, "optB88-vdW": 323.0}, {"member": "Rh(cod)Cp", "note": "None up to 923 K in RPBE. Perhaps lower in rev-vdW-DF2, r²SCAN+rVV10 and optB88-vdW. The precursor's carbon has no sink in the model's main runs, so any that stays shuts the face, and limits the growth by assumption. A lack of deposition by the precursor alone, or a window's upper end, is therefore no sign that it's stable. In the other limit, if its carbon can also become graphite with no barrier, which may be too easy, the precursor alone first goes on depositing at 275 °C in rev-vdW-DF2. Only bare C atoms and chains become graphite, so any other fragments can jam the face, and delay that by over 100 K.", "rev-vdW-DF2": 323.0, "r²SCAN+rVV10": 323.0, "optB88-vdW": 323.0}, {"member": "Rh(hfac)(CO)2", "note": "Perhaps lower in rev-vdW-DF2, r²SCAN+rVV10, optB88-vdW and RPBE. Its outcome depends on steps whose tops weren't found. The precursor's carbon has no sink in the model's main runs, so any that stays shuts the face, and limits the growth by assumption. A lack of deposition by the precursor alone, or a window's upper end, is therefore no sign that it's stable. In the other limit, if its carbon can also become graphite with no barrier, which may be too easy, the precursor alone still stops up to 650 °C in rev-vdW-DF2. Other residues, or fragments that don't reach bare C, can still shut the face, so that is no sign of stability either. Near or below the simulated amounts of O*, DFT's layers rebuild the face or react, so their saturation is unsure, and a real face may go on reacting.", "rev-vdW-DF2": 323.0, "r²SCAN+rVV10": 323.0, "optB88-vdW": 323.0, "RPBE": 323.0}, {"member": "RhCp(CO)2", "note": "Perhaps lower in rev-vdW-DF2 and RPBE. As the precursor lands, a ligand already lets go of much of its hold on the metal, so its binding includes that, and its first barriers aren't those of the whole molecule. Whether a search finds such a form is partly chance, and can make similar precursors' binding differ by over 2 eV. The precursor's carbon has no sink in the model's main runs, so any that stays shuts the face, and limits the growth by assumption. A lack of deposition by the precursor alone, or a window's upper end, is therefore no sign that it's stable. In the other limit, if its carbon can also become graphite with no barrier, which may be too easy, the precursor alone first goes on depositing at 250 °C in rev-vdW-DF2. Only bare C atoms and chains become graphite, so any other fragments can jam the face, and delay that by over 100 K. Near or below the simulated amounts of O*, DFT's layers rebuild the face or react, so their saturation is unsure, and a real face may go on reacting.", "rev-vdW-DF2": 323.0, "r²SCAN+rVV10": 348.0, "optB88-vdW": 348.0, "RPBE": 323.0}, {"member": "[RhCl(CO)2]2", "note": "None up to 923 K in rev-vdW-DF2, r²SCAN+rVV10, optB88-vdW and RPBE. The precursor's carbon has no sink in the model's main runs, so any that stays shuts the face, and limits the growth by assumption. A lack of deposition by the precursor alone, or a window's upper end, is therefore no sign that it's stable. In the other limit, if its carbon can also become graphite with no barrier, which may be too easy, the precursor alone first goes on depositing at 200 °C in rev-vdW-DF2. Only bare C atoms and chains become graphite, so any other fragments can jam the face, and delay that by over 100 K. RhCl3 (which is assumed to be as volatile as RhI3) leaves as fast as its vapour pressure in the model allows at 475 to 575 °C in rev-vdW-DF2; 550 to 650 °C in r²SCAN+rVV10; 525 to 650 °C in optB88-vdW. That rate is an upper bound, and the pressure can be several powers of ten off, so any etching, onset or end of growth there is unsure. Near or below the simulated amounts of O*, DFT's layers rebuild the face or react, so their saturation is unsure, and a real face may go on reacting."}], "agreement": {"margin": 25.0, "all methods but RPBE": {"on_each_member's_sign": {"agree": 14, "disagree": 0}, "on_each_pair's_order": {"agree": 0, "disagree": 0, "too_close_to_tell": 91}}, "all methods": {"on_each_member's_sign": {"agree": 14, "disagree": 0}, "on_each_pair's_order": {"agree": 0, "disagree": 0, "too_close_to_tell": 91}}, "r²SCAN+rVV10 against rev-vdW-DF2": {"on_each_member's_sign": {"agree": 14, "disagree": 0}, "on_each_pair's_order": {"agree": 0, "disagree": 0, "too_close_to_tell": 91}, "mean_difference": 1.79, "mean_absolute_difference_as_percent_of_the_mean_size": 0.6, "mean_absolute_difference_in_changes_between_members_as_percent_of_their_mean_size": null}, "optB88-vdW against rev-vdW-DF2": {"on_each_member's_sign": {"agree": 14, "disagree": 0}, "on_each_pair's_order": {"agree": 0, "disagree": 0, "too_close_to_tell": 91}, "mean_difference": 1.79, "mean_absolute_difference_as_percent_of_the_mean_size": 0.6, "mean_absolute_difference_in_changes_between_members_as_percent_of_their_mean_size": null}, "RPBE against rev-vdW-DF2": {"on_each_member's_sign": {"agree": 8, "disagree": 0}, "on_each_pair's_order": {"agree": 0, "disagree": 0, "too_close_to_tell": 28}, "mean_absolute_difference_as_percent_of_the_mean_size": 23.2, "mean_absolute_difference_in_changes_between_members_as_percent_of_their_mean_size": null}}}, {"quantity": "the lowest temperature at which the precursor by itself goes on depositing if its carbon can also become graphite with no barrier, in K", "methods_and_checks": ["Our own mean-field simulations of thermal ALD on one face of the film, every 25 °C from 50 to 650 °C, with rate constants from plane-wave DFT: rev-vdW-DF2's structures and vibrations, and each functional's single points. Doses are 10 Pa of the precursor for 2 s and 100 Pa of each co-reactant for 10 s. optB88-vdW is close kin to rev-vdW-DF2, and RPBE has no dispersion, which can give a molecule a false barrier to landing. The model has only the film's own surface and buries free carbon only where a quantity says so, so it can miss the decomposition that ends a real window. It assumes that by-products never return, so that an uphill cycle can run, that a dose of Si or B limits itself, and that just one layer of a compound film can react in a cycle, and mixes freely. It also assumes that H and a co-reactant's own species don't crowd the precursor's, though in DFT's layers they do. Many windows rest on that, so a note gives rev-vdW-DF2's value with shared crowding where it differs. Each cycle has its own list of steps, whose choice can change a carbon-bearing precursor's growth hundreds of times, and decide whether there is any. A full layer can jam, since a step's products need their whole size in it, which can give a false lack of growth. Growth can be very sensitive to those sizes: making one residue 7% smaller cut one cycle's a hundredfold, and giving fragments that differ only in H their own sizes, in place of one, moved some onsets by over 200 K, in several functionals alike. Growth counts as the film's where it's near its composition, the precursor doesn't go on depositing with its residues, and no one foreign solid stays favoured, with over one atom a nm² of its foreign elements on the face, through all the doses (in unlimited growth, the precursor's) of the last cycle, or of most of the last ones where they swing. One usually is after some dose, so a real film may be impure. Growth doesn't count as self-limited where a longer dose of the precursor, or of a co-reactant with Al or Zn, was found to raise the deposit steeply, to several layers. All four functionals put every checked deposition from a halide, a carbonyl or RuO4 too far uphill, by about half of its enthalpy's mean size, so a lack of growth, or etching, may be false even where they agree. This model missed our pass mark against published processes (70% of each outcome right, and temperatures within 50 K, better than guessing their median and 75% in order). So did an earlier version, whose cases guided its changes. It ran at its own doses, on flat faces, and is fitted to no case, but wasn't built blind to any. Growth counted, self-limited or not, at any temperature that the paper tried, unless one foreign solid stayed favoured. The figures are rev-vdW-DF2's. Its new cases are too few for a pass. Of 6 processes that grew the metal, it grew it in 3, but all of those are just old cases with one more dose. In 6 that grew an oxide or a nitride, it grew no metal, but nothing else either. For 7 precursors, its temperatures of decomposition were a mean 219 K from the published ones (42% of the absolute temperature; +162 K with its sign), or 120 K (23%; +40 K) if their carbon can become graphite, against 85 K for guessing their median. Many of the published ones are only upper bounds, and one is disputed. On the old cases, which are no test of the changes, it grew the metal in 19 of the 24 that did (RPBE in 4, and rev-vdW-DF2 in 2 if every adsorbate crowds every other), and wrongly in 3 of the 11 that didn't. It was off by 78 K (16%; +58 K) in 18 lowest reported temperatures of growth, against 47 K for guessing, and by 267 K (50%; +255 K) in 8 of decomposition, or 126 K (24%; +37 K) with graphite, against 86 K. Temperatures outside 50 to 650 °C count as those ends, and without graphite 9 of the 15 precursors didn't decompose below 650 °C. Most of the processes that grew the metal burn the ligands of Ru, Rh or Ir, and none confirms the model's growth from a chloride, or of a silicide or an aluminide. The model also missed our pass mark on published processes for Co, Cu, Ni, Pt, W and four nitrides, with no silicide or aluminide among them. They were listed beforehand, but the model was then changed after runs on closely related cycles, and a few weren't calculated. In rev-vdW-DF2 it grew the metal in 13 of 15 that did (7 if every adsorbate crowds every other, and 4 in RPBE), though two of those were only a Cu precursor's own decomposition. The count stayed at 13 until more of nitrogen's steps were added, which made it 14, but that came after these results had been seen, so the gain is no test. It grew the metal in just 2 of 12 more that had been set aside as poorer tests. It grew a conducting nitride in 2 of 10 that did, and only from 450 °C. Of 28 that gave an oxide, another nitride or nothing, it wrongly grew the conductor in 11 (4 with that crowding), and nothing in 14. With O₂ or O₃ as the only co-reactant, all 12 processes of Co, Cu, Ni and W really gave oxides, but it gave the metal in 7. It was off by a mean 122 K (23% of the absolute temperature; +89 K with its sign) in 11 lowest reported temperatures of growth, most of all on the nitrides, against 79 K for guessing their median. In 11 temperatures of decomposition, many only bounds and none on Cu or Ni, it was off by 264 K (51%; +264 K), or 135 K (26%; +84 K) with graphite, against 66 K. Those figures count as 650 °C the 2 that didn't grow below that, and the 7 that didn't decompose (1 with graphite)."], "members": [{"member": "Rh(C2H4)2(acac)", "note": "No temperature can be given in RPBE. The precursor's carbon has no sink in the model's main runs, so any that stays shuts the face, and limits the growth by assumption. A lack of deposition by the precursor alone, or a window's upper end, is therefore no sign that it's stable. In the other limit, if its carbon can also become graphite with no barrier, which may be too easy, the precursor alone first goes on depositing at 175 °C in rev-vdW-DF2. Only bare C atoms and chains become graphite, so any other fragments can jam the face, and delay that by over 100 K. Near or below the simulated amounts of O*, DFT's layers rebuild the face or react, so their saturation is unsure, and a real face may go on reacting.", "rev-vdW-DF2": 448.0, "r²SCAN+rVV10": 473.0, "optB88-vdW": 423.0}, {"member": "Rh(C2H4)2Cp", "note": "With shared crowding, 473 K. As the precursor lands, a ligand already lets go of much of its hold on the metal, so its binding includes that, and its first barriers aren't those of the whole molecule. Whether a search finds such a form is partly chance, and can make similar precursors' binding differ by over 2 eV. The precursor's carbon has no sink in the model's main runs, so any that stays shuts the face, and limits the growth by assumption. A lack of deposition by the precursor alone, or a window's upper end, is therefore no sign that it's stable. In the other limit, if its carbon can also become graphite with no barrier, which may be too easy, the precursor alone first goes on depositing at 225 °C in rev-vdW-DF2. Only bare C atoms and chains become graphite, so any other fragments can jam the face, and delay that by over 100 K.", "rev-vdW-DF2": 498.0, "r²SCAN+rVV10": 523.0, "optB88-vdW": 448.0, "RPBE": 473.0}, {"member": "Rh(CH2CHCH2)(CO)2", "note": "With shared crowding, 498 K. The precursor's carbon has no sink in the model's main runs, so any that stays shuts the face, and limits the growth by assumption. A lack of deposition by the precursor alone, or a window's upper end, is therefore no sign that it's stable. In the other limit, if its carbon can also become graphite with no barrier, which may be too easy, the precursor alone first goes on depositing at 175 °C in rev-vdW-DF2. Only bare C atoms and chains become graphite, so any other fragments can jam the face, and delay that by over 100 K. Near or below the simulated amounts of C* and O*, DFT's layers rebuild the face or react, so their saturation is unsure, and a real face may go on reacting.", "rev-vdW-DF2": 448.0, "r²SCAN+rVV10": 448.0, "optB88-vdW": 448.0, "RPBE": 473.0}, {"member": "Rh(CH2CHCH2)3", "note": "With shared crowding, 498 K. As the precursor lands, a ligand already lets go of much of its hold on the metal, so its binding includes that, and its first barriers aren't those of the whole molecule. Whether a search finds such a form is partly chance, and can make similar precursors' binding differ by over 2 eV. The precursor's carbon has no sink in the model's main runs, so any that stays shuts the face, and limits the growth by assumption. A lack of deposition by the precursor alone, or a window's upper end, is therefore no sign that it's stable. In the other limit, if its carbon can also become graphite with no barrier, which may be too easy, the precursor alone first goes on depositing at 200 °C in rev-vdW-DF2. Only bare C atoms and chains become graphite, so any other fragments can jam the face, and delay that by over 100 K. Near or below the simulated amounts of C*, DFT's layers rebuild the face or react, so their saturation is unsure, and a real face may go on reacting.", "rev-vdW-DF2": 473.0, "r²SCAN+rVV10": 473.0, "optB88-vdW": 473.0, "RPBE": 473.0}, {"member": "Rh(CH2CHCHCH2)Cp", "note": "As the precursor lands, a ligand already lets go of much of its hold on the metal, so its binding includes that, and its first barriers aren't those of the whole molecule. Whether a search finds such a form is partly chance, and can make similar precursors' binding differ by over 2 eV. The precursor's carbon has no sink in the model's main runs, so any that stays shuts the face, and limits the growth by assumption. A lack of deposition by the precursor alone, or a window's upper end, is therefore no sign that it's stable. In the other limit, if its carbon can also become graphite with no barrier, which may be too easy, the precursor alone first goes on depositing at 275 °C in rev-vdW-DF2. Only bare C atoms and chains become graphite, so any other fragments can jam the face, and delay that by over 100 K.", "rev-vdW-DF2": 548.0, "r²SCAN+rVV10": 623.0, "optB88-vdW": 473.0, "RPBE": 473.0}, {"member": "Rh(EtCp)(chd)", "note": "No temperature can be given in RPBE. With shared crowding, 573 K. The precursor's carbon has no sink in the model's main runs, so any that stays shuts the face, and limits the growth by assumption. A lack of deposition by the precursor alone, or a window's upper end, is therefore no sign that it's stable. In the other limit, if its carbon can also become graphite with no barrier, which may be too easy, the precursor alone first goes on depositing at 275 °C in rev-vdW-DF2. Only bare C atoms and chains become graphite, so any other fragments can jam the face, and delay that by over 100 K.", "rev-vdW-DF2": 548.0, "r²SCAN+rVV10": 598.0, "optB88-vdW": 548.0}, {"member": "Rh(EtCp)(cod)", "note": "No temperature can be given in RPBE. With shared crowding, 573 K. The precursor's carbon has no sink in the model's main runs, so any that stays shuts the face, and limits the growth by assumption. A lack of deposition by the precursor alone, or a window's upper end, is therefore no sign that it's stable. In the other limit, if its carbon can also become graphite with no barrier, which may be too easy, the precursor alone first goes on depositing at 275 °C in rev-vdW-DF2. Only bare C atoms and chains become graphite, so any other fragments can jam the face, and delay that by over 100 K.", "rev-vdW-DF2": 548.0, "r²SCAN+rVV10": 598.0, "optB88-vdW": 548.0}, {"member": "Rh(MeCp)(chd)", "note": "No temperature can be given in RPBE. The precursor's carbon has no sink in the model's main runs, so any that stays shuts the face, and limits the growth by assumption. A lack of deposition by the precursor alone, or a window's upper end, is therefore no sign that it's stable. In the other limit, if its carbon can also become graphite with no barrier, which may be too easy, the precursor alone first goes on depositing at 275 °C in rev-vdW-DF2. Only bare C atoms and chains become graphite, so any other fragments can jam the face, and delay that by over 100 K.", "rev-vdW-DF2": 548.0, "r²SCAN+rVV10": 573.0, "optB88-vdW": 548.0}, {"member": "Rh(acac)(CO)2", "note": "The precursor's carbon has no sink in the model's main runs, so any that stays shuts the face, and limits the growth by assumption. A lack of deposition by the precursor alone, or a window's upper end, is therefore no sign that it's stable. Only bare C atoms and chains become graphite, so any other fragments can jam the face, and delay that by over 100 K. Near or below the simulated amounts of C* and O*, DFT's layers rebuild the face or react, so their saturation is unsure, and a real face may go on reacting.", "rev-vdW-DF2": 398.0, "r²SCAN+rVV10": 448.0, "optB88-vdW": 448.0, "RPBE": 398.0}, {"member": "Rh(acac)(cod)", "note": "No temperature can be given in RPBE. The precursor's carbon has no sink in the model's main runs, so any that stays shuts the face, and limits the growth by assumption. A lack of deposition by the precursor alone, or a window's upper end, is therefore no sign that it's stable. In the other limit, if its carbon can also become graphite with no barrier, which may be too easy, the precursor alone first goes on depositing at 275 °C in rev-vdW-DF2. Only bare C atoms and chains become graphite, so any other fragments can jam the face, and delay that by over 100 K. Near or below the simulated amounts of O*, DFT's layers rebuild the face or react, so their saturation is unsure, and a real face may go on reacting.", "rev-vdW-DF2": 548.0, "r²SCAN+rVV10": 598.0, "optB88-vdW": 548.0}, {"member": "Rh(acac)3", "note": "No temperature can be given in RPBE. The precursor's carbon has no sink in the model's main runs, so any that stays shuts the face, and limits the growth by assumption. A lack of deposition by the precursor alone, or a window's upper end, is therefore no sign that it's stable. In the other limit, if its carbon can also become graphite with no barrier, which may be too easy, the precursor alone first goes on depositing at 225 °C in rev-vdW-DF2. Only bare C atoms and chains become graphite, so any other fragments can jam the face, and delay that by over 100 K. Near or below the simulated amounts of O*, DFT's layers rebuild the face or react, so their saturation is unsure, and a real face may go on reacting.", "rev-vdW-DF2": 498.0, "r²SCAN+rVV10": 523.0, "optB88-vdW": 473.0}, {"member": "Rh(cod)Cp", "note": "No temperature can be given in RPBE. The precursor's carbon has no sink in the model's main runs, so any that stays shuts the face, and limits the growth by assumption. A lack of deposition by the precursor alone, or a window's upper end, is therefore no sign that it's stable. In the other limit, if its carbon can also become graphite with no barrier, which may be too easy, the precursor alone first goes on depositing at 275 °C in rev-vdW-DF2. Only bare C atoms and chains become graphite, so any other fragments can jam the face, and delay that by over 100 K.", "rev-vdW-DF2": 548.0, "r²SCAN+rVV10": 598.0, "optB88-vdW": 573.0}, {"member": "Rh(hfac)(CO)2", "note": "No temperature can be given in rev-vdW-DF2, r²SCAN+rVV10, optB88-vdW and RPBE. Its outcome depends on steps whose tops weren't found. The precursor's carbon has no sink in the model's main runs, so any that stays shuts the face, and limits the growth by assumption. A lack of deposition by the precursor alone, or a window's upper end, is therefore no sign that it's stable. In the other limit, if its carbon can also become graphite with no barrier, which may be too easy, the precursor alone still stops up to 650 °C in rev-vdW-DF2. Other residues, or fragments that don't reach bare C, can still shut the face, so that is no sign of stability either. Near or below the simulated amounts of O*, DFT's layers rebuild the face or react, so their saturation is unsure, and a real face may go on reacting."}, {"member": "RhCp(CO)2", "note": "As the precursor lands, a ligand already lets go of much of its hold on the metal, so its binding includes that, and its first barriers aren't those of the whole molecule. Whether a search finds such a form is partly chance, and can make similar precursors' binding differ by over 2 eV. The precursor's carbon has no sink in the model's main runs, so any that stays shuts the face, and limits the growth by assumption. A lack of deposition by the precursor alone, or a window's upper end, is therefore no sign that it's stable. In the other limit, if its carbon can also become graphite with no barrier, which may be too easy, the precursor alone first goes on depositing at 250 °C in rev-vdW-DF2. Only bare C atoms and chains become graphite, so any other fragments can jam the face, and delay that by over 100 K. Near or below the simulated amounts of O*, DFT's layers rebuild the face or react, so their saturation is unsure, and a real face may go on reacting.", "rev-vdW-DF2": 523.0, "r²SCAN+rVV10": 548.0, "optB88-vdW": 498.0, "RPBE": 498.0}, {"member": "[RhCl(CO)2]2", "note": "The precursor's carbon has no sink in the model's main runs, so any that stays shuts the face, and limits the growth by assumption. A lack of deposition by the precursor alone, or a window's upper end, is therefore no sign that it's stable. In the other limit, if its carbon can also become graphite with no barrier, which may be too easy, the precursor alone first goes on depositing at 200 °C in rev-vdW-DF2. Only bare C atoms and chains become graphite, so any other fragments can jam the face, and delay that by over 100 K. RhCl3 (which is assumed to be as volatile as RhI3) leaves as fast as its vapour pressure in the model allows at 475 to 575 °C in rev-vdW-DF2; 550 to 650 °C in r²SCAN+rVV10; 525 to 650 °C in optB88-vdW. That rate is an upper bound, and the pressure can be several powers of ten off, so any etching, onset or end of growth there is unsure. Near or below the simulated amounts of O*, DFT's layers rebuild the face or react, so their saturation is unsure, and a real face may go on reacting.", "rev-vdW-DF2": 473.0, "r²SCAN+rVV10": 548.0, "optB88-vdW": 473.0, "RPBE": 448.0}], "agreement": {"margin": 25.0, "all methods but RPBE": {"on_each_member's_sign": {"agree": 14, "disagree": 0}, "on_each_pair's_order": {"agree": 39, "disagree": 1, "too_close_to_tell": 51}}, "all methods": {"on_each_member's_sign": {"agree": 14, "disagree": 0}, "on_each_pair's_order": {"agree": 38, "disagree": 1, "too_close_to_tell": 52}}, "r²SCAN+rVV10 against rev-vdW-DF2": {"on_each_member's_sign": {"agree": 14, "disagree": 0}, "on_each_pair's_order": {"agree": 52, "disagree": 0, "too_close_to_tell": 39}, "mean_difference": 37.5, "mean_absolute_difference_as_percent_of_the_mean_size": 7.4, "mean_absolute_difference_in_changes_between_members_as_percent_of_their_mean_size": 48.3}, "optB88-vdW against rev-vdW-DF2": {"on_each_member's_sign": {"agree": 14, "disagree": 0}, "on_each_pair's_order": {"agree": 40, "disagree": 0, "too_close_to_tell": 51}, "mean_difference": -8.93, "mean_absolute_difference_as_percent_of_the_mean_size": 3.9, "mean_absolute_difference_in_changes_between_members_as_percent_of_their_mean_size": 59.2}, "RPBE against rev-vdW-DF2": {"on_each_member's_sign": {"agree": 7, "disagree": 0}, "on_each_pair's_order": {"agree": 7, "disagree": 0, "too_close_to_tell": 14}, "mean_difference": -17.9, "mean_absolute_difference_as_percent_of_the_mean_size": 5.2, "mean_absolute_difference_in_changes_between_members_as_percent_of_their_mean_size": 60.0}}}, {"quantity": "the width of the film's window of self-limited growth up to 400 °C, in K (25 for each temperature in it)", "methods_and_checks": ["Our own mean-field simulations of thermal ALD on one face of the film, every 25 °C from 50 to 650 °C, with rate constants from plane-wave DFT: rev-vdW-DF2's structures and vibrations, and each functional's single points. Doses are 10 Pa of the precursor for 2 s and 100 Pa of each co-reactant for 10 s. optB88-vdW is close kin to rev-vdW-DF2, and RPBE has no dispersion, which can give a molecule a false barrier to landing. The model has only the film's own surface and buries free carbon only where a quantity says so, so it can miss the decomposition that ends a real window. It assumes that by-products never return, so that an uphill cycle can run, that a dose of Si or B limits itself, and that just one layer of a compound film can react in a cycle, and mixes freely. It also assumes that H and a co-reactant's own species don't crowd the precursor's, though in DFT's layers they do. Many windows rest on that, so a note gives rev-vdW-DF2's value with shared crowding where it differs. Each cycle has its own list of steps, whose choice can change a carbon-bearing precursor's growth hundreds of times, and decide whether there is any. A full layer can jam, since a step's products need their whole size in it, which can give a false lack of growth. Growth can be very sensitive to those sizes: making one residue 7% smaller cut one cycle's a hundredfold, and giving fragments that differ only in H their own sizes, in place of one, moved some onsets by over 200 K, in several functionals alike. Growth counts as the film's where it's near its composition, the precursor doesn't go on depositing with its residues, and no one foreign solid stays favoured, with over one atom a nm² of its foreign elements on the face, through all the doses (in unlimited growth, the precursor's) of the last cycle, or of most of the last ones where they swing. One usually is after some dose, so a real film may be impure. Growth doesn't count as self-limited where a longer dose of the precursor, or of a co-reactant with Al or Zn, was found to raise the deposit steeply, to several layers. All four functionals put every checked deposition from a halide, a carbonyl or RuO4 too far uphill, by about half of its enthalpy's mean size, so a lack of growth, or etching, may be false even where they agree. This model missed our pass mark against published processes (70% of each outcome right, and temperatures within 50 K, better than guessing their median and 75% in order). So did an earlier version, whose cases guided its changes. It ran at its own doses, on flat faces, and is fitted to no case, but wasn't built blind to any. Growth counted, self-limited or not, at any temperature that the paper tried, unless one foreign solid stayed favoured. The figures are rev-vdW-DF2's. Its new cases are too few for a pass. Of 6 processes that grew the metal, it grew it in 3, but all of those are just old cases with one more dose. In 6 that grew an oxide or a nitride, it grew no metal, but nothing else either. For 7 precursors, its temperatures of decomposition were a mean 219 K from the published ones (42% of the absolute temperature; +162 K with its sign), or 120 K (23%; +40 K) if their carbon can become graphite, against 85 K for guessing their median. Many of the published ones are only upper bounds, and one is disputed. On the old cases, which are no test of the changes, it grew the metal in 19 of the 24 that did (RPBE in 4, and rev-vdW-DF2 in 2 if every adsorbate crowds every other), and wrongly in 3 of the 11 that didn't. It was off by 78 K (16%; +58 K) in 18 lowest reported temperatures of growth, against 47 K for guessing, and by 267 K (50%; +255 K) in 8 of decomposition, or 126 K (24%; +37 K) with graphite, against 86 K. Temperatures outside 50 to 650 °C count as those ends, and without graphite 9 of the 15 precursors didn't decompose below 650 °C. Most of the processes that grew the metal burn the ligands of Ru, Rh or Ir, and none confirms the model's growth from a chloride, or of a silicide or an aluminide. The model also missed our pass mark on published processes for Co, Cu, Ni, Pt, W and four nitrides, with no silicide or aluminide among them. They were listed beforehand, but the model was then changed after runs on closely related cycles, and a few weren't calculated. In rev-vdW-DF2 it grew the metal in 13 of 15 that did (7 if every adsorbate crowds every other, and 4 in RPBE), though two of those were only a Cu precursor's own decomposition. The count stayed at 13 until more of nitrogen's steps were added, which made it 14, but that came after these results had been seen, so the gain is no test. It grew the metal in just 2 of 12 more that had been set aside as poorer tests. It grew a conducting nitride in 2 of 10 that did, and only from 450 °C. Of 28 that gave an oxide, another nitride or nothing, it wrongly grew the conductor in 11 (4 with that crowding), and nothing in 14. With O₂ or O₃ as the only co-reactant, all 12 processes of Co, Cu, Ni and W really gave oxides, but it gave the metal in 7. It was off by a mean 122 K (23% of the absolute temperature; +89 K with its sign) in 11 lowest reported temperatures of growth, most of all on the nitrides, against 79 K for guessing their median. In 11 temperatures of decomposition, many only bounds and none on Cu or Ni, it was off by 264 K (51%; +264 K), or 135 K (26%; +84 K) with graphite, against 66 K. Those figures count as 650 °C the 2 that didn't grow below that, and the 7 that didn't decompose (1 with graphite)."], "members": [{"member": "Rh(C2H4)2(acac)", "note": "With shared crowding, 0 K. The precursor's own deposition leaves 100 K of rev-vdW-DF2's window if its carbon can also become graphite with no barrier. At 250 °C rev-vdW-DF2 favours solid C after Rh(C2H4)2(acac), by 0.66 eV an atom; and RhO2 after O3, by 0.48 eV an atom. The model keeps such atoms on top, for another dose to remove, so a real film may be less pure, or that solid. The precursor's carbon has no sink in the model's main runs, so any that stays shuts the face, and limits the growth by assumption. A lack of deposition by the precursor alone, or a window's upper end, is therefore no sign that it's stable. In the other limit, if its carbon can also become graphite with no barrier, which may be too easy, the precursor alone first goes on depositing at 175 °C in rev-vdW-DF2. Only bare C atoms and chains become graphite, so any other fragments can jam the face, and delay that by over 100 K. RhO2 leaves as fast as its vapour pressure in the model allows at 350 to 450 °C in RPBE. That rate is an upper bound, and the pressure can be several powers of ten off, so any etching, onset or end of growth there is unsure. Up to 400 °C the film is etched as RhO2 in only some functionals (375 to 400 °C in RPBE), so that may be their error. At 375 °C that gas's vapour pressure is about 1e-17 Pa in rev-vdW-DF2, 1e-23 Pa in r²SCAN+rVV10, 1e-18 Pa in optB88-vdW and 1e-5 Pa in RPBE. Near or below the simulated amounts of O*, DFT's layers rebuild the face or react, so their saturation is unsure, and a real face may go on reacting.", "rev-vdW-DF2": 350.0, "r²SCAN+rVV10": 325.0, "optB88-vdW": 325.0, "RPBE": 0.0}, {"member": "Rh(C2H4)2Cp", "note": "With shared crowding, 50 K. At 275 °C rev-vdW-DF2 favours solid C after Rh(C2H4)2Cp, by 0.68 eV an atom; and RhO2 after O3, by 0.46 eV an atom. The model keeps such atoms on top, for another dose to remove, so a real film may be less pure, or that solid. As the precursor lands, a ligand already lets go of much of its hold on the metal, so its binding includes that, and its first barriers aren't those of the whole molecule. Whether a search finds such a form is partly chance, and can make similar precursors' binding differ by over 2 eV. The precursor's carbon has no sink in the model's main runs, so any that stays shuts the face, and limits the growth by assumption. A lack of deposition by the precursor alone, or a window's upper end, is therefore no sign that it's stable. In the other limit, if its carbon can also become graphite with no barrier, which may be too easy, the precursor alone first goes on depositing at 225 °C in rev-vdW-DF2. Only bare C atoms and chains become graphite, so any other fragments can jam the face, and delay that by over 100 K. RhO2 leaves as fast as its vapour pressure in the model allows at 350 to 450 °C in RPBE. That rate is an upper bound, and the pressure can be several powers of ten off, so any etching, onset or end of growth there is unsure. Up to 400 °C the film is etched as RhO2 in only some functionals (400 °C in RPBE), so that may be their error. At 400 °C that gas's vapour pressure is about 1e-16 Pa in rev-vdW-DF2, 1e-21 Pa in r²SCAN+rVV10, 1e-17 Pa in optB88-vdW and 1e-4 Pa in RPBE. Near or below the simulated amounts of O*, DFT's layers rebuild the face or react, so their saturation is unsure, and a real face may go on reacting.", "rev-vdW-DF2": 300.0, "r²SCAN+rVV10": 275.0, "optB88-vdW": 275.0, "RPBE": 250.0}, {"member": "Rh(CH2CHCH2)(CO)2", "note": "With shared crowding, 175 K. The precursor's own deposition leaves 150 K of rev-vdW-DF2's window if its carbon can also become graphite with no barrier. At 225 °C rev-vdW-DF2 favours solid C after Rh(CH2CHCH2)(CO)2, by 0.90 eV an atom; and RhO2 after O3, by 0.50 eV an atom. The model keeps such atoms on top, for another dose to remove, so a real film may be less pure, or that solid. The precursor's carbon has no sink in the model's main runs, so any that stays shuts the face, and limits the growth by assumption. A lack of deposition by the precursor alone, or a window's upper end, is therefore no sign that it's stable. In the other limit, if its carbon can also become graphite with no barrier, which may be too easy, the precursor alone first goes on depositing at 175 °C in rev-vdW-DF2. Only bare C atoms and chains become graphite, so any other fragments can jam the face, and delay that by over 100 K. RhO2 leaves as fast as its vapour pressure in the model allows at 350 to 450 °C in RPBE. That rate is an upper bound, and the pressure can be several powers of ten off, so any etching, onset or end of growth there is unsure. Near or below the simulated amounts of C* and O*, DFT's layers rebuild the face or react, so their saturation is unsure, and a real face may go on reacting.", "rev-vdW-DF2": 375.0, "r²SCAN+rVV10": 375.0, "optB88-vdW": 375.0, "RPBE": 325.0}, {"member": "Rh(CH2CHCH2)3", "note": "With shared crowding, 75 K. The precursor's own deposition leaves 150 K of rev-vdW-DF2's window if its carbon can also become graphite with no barrier. At 225 °C rev-vdW-DF2 favours solid C after Rh(CH2CHCH2)3, by 0.74 eV an atom; and RhO2 after O3, by 0.50 eV an atom. The model keeps such atoms on top, for another dose to remove, so a real film may be less pure, or that solid. As the precursor lands, a ligand already lets go of much of its hold on the metal, so its binding includes that, and its first barriers aren't those of the whole molecule. Whether a search finds such a form is partly chance, and can make similar precursors' binding differ by over 2 eV. The precursor's carbon has no sink in the model's main runs, so any that stays shuts the face, and limits the growth by assumption. A lack of deposition by the precursor alone, or a window's upper end, is therefore no sign that it's stable. In the other limit, if its carbon can also become graphite with no barrier, which may be too easy, the precursor alone first goes on depositing at 200 °C in rev-vdW-DF2. Only bare C atoms and chains become graphite, so any other fragments can jam the face, and delay that by over 100 K. RhO2 leaves as fast as its vapour pressure in the model allows at 350 to 450 °C in RPBE. That rate is an upper bound, and the pressure can be several powers of ten off, so any etching, onset or end of growth there is unsure. Up to 400 °C the film is etched as RhO2 in only some functionals (400 °C in RPBE), so that may be their error. At 400 °C that gas's vapour pressure is about 1e-16 Pa in rev-vdW-DF2, 1e-21 Pa in r²SCAN+rVV10, 1e-17 Pa in optB88-vdW and 1e-4 Pa in RPBE. Near or below the simulated amounts of C* and O*, DFT's layers rebuild the face or react, so their saturation is unsure, and a real face may go on reacting.", "rev-vdW-DF2": 375.0, "r²SCAN+rVV10": 375.0, "optB88-vdW": 375.0, "RPBE": 300.0}, {"member": "Rh(CH2CHCHCH2)Cp", "note": "The precursor's own deposition leaves 100 K of rev-vdW-DF2's window if its carbon can also become graphite with no barrier. At 300 °C rev-vdW-DF2 favours solid C after Rh(CH2CHCHCH2)Cp, by 0.98 eV an atom; and RhO2 after O3, by 0.44 eV an atom. The model keeps such atoms on top, for another dose to remove, so a real film may be less pure, or that solid. As the precursor lands, a ligand already lets go of much of its hold on the metal, so its binding includes that, and its first barriers aren't those of the whole molecule. Whether a search finds such a form is partly chance, and can make similar precursors' binding differ by over 2 eV. The precursor's carbon has no sink in the model's main runs, so any that stays shuts the face, and limits the growth by assumption. A lack of deposition by the precursor alone, or a window's upper end, is therefore no sign that it's stable. In the other limit, if its carbon can also become graphite with no barrier, which may be too easy, the precursor alone first goes on depositing at 275 °C in rev-vdW-DF2. Only bare C atoms and chains become graphite, so any other fragments can jam the face, and delay that by over 100 K. RhO2 leaves as fast as its vapour pressure in the model allows at 350 to 450 °C in RPBE. That rate is an upper bound, and the pressure can be several powers of ten off, so any etching, onset or end of growth there is unsure. At 175 °C in rev-vdW-DF2 the cycles don't settle, but swing, and their mean is given. Such swings need the model's uniform layer, and may not be real. Up to 400 °C the film is etched as RhO2 in only some functionals (400 °C in RPBE), so that may be their error. At 400 °C that gas's vapour pressure is about 1e-16 Pa in rev-vdW-DF2, 1e-21 Pa in r²SCAN+rVV10, 1e-17 Pa in optB88-vdW and 1e-4 Pa in RPBE. Near or below the simulated amounts of O*, DFT's layers rebuild the face or react, so their saturation is unsure, and a real face may go on reacting.", "rev-vdW-DF2": 250.0, "r²SCAN+rVV10": 250.0, "optB88-vdW": 225.0, "RPBE": 225.0}, {"member": "Rh(EtCp)(chd)", "note": "With shared crowding, 75 K. The precursor's own deposition leaves 100 K of rev-vdW-DF2's window if its carbon can also become graphite with no barrier. At 300 °C rev-vdW-DF2 favours solid C after Rh(EtCp)(chd), by 0.79 eV an atom; and RhO2 after O3, by 0.44 eV an atom. The model keeps such atoms on top, for another dose to remove, so a real film may be less pure, or that solid. The precursor's carbon has no sink in the model's main runs, so any that stays shuts the face, and limits the growth by assumption. A lack of deposition by the precursor alone, or a window's upper end, is therefore no sign that it's stable. In the other limit, if its carbon can also become graphite with no barrier, which may be too easy, the precursor alone first goes on depositing at 275 °C in rev-vdW-DF2. Only bare C atoms and chains become graphite, so any other fragments can jam the face, and delay that by over 100 K. RhO2 leaves as fast as its vapour pressure in the model allows at 350 to 450 °C in RPBE. That rate is an upper bound, and the pressure can be several powers of ten off, so any etching, onset or end of growth there is unsure. Up to 400 °C the film is etched as RhO2 in only some functionals (375 to 400 °C in RPBE), so that may be their error. At 375 °C that gas's vapour pressure is about 1e-17 Pa in rev-vdW-DF2, 1e-23 Pa in r²SCAN+rVV10, 1e-18 Pa in optB88-vdW and 1e-5 Pa in RPBE. Near or below the simulated amounts of O*, DFT's layers rebuild the face or react, so their saturation is unsure, and a real face may go on reacting.", "rev-vdW-DF2": 250.0, "r²SCAN+rVV10": 200.0, "optB88-vdW": 250.0, "RPBE": 0.0}, {"member": "Rh(EtCp)(cod)", "note": "With shared crowding, 25 K. At 275 °C rev-vdW-DF2 favours solid C after Rh(EtCp)(cod), by 0.76 eV an atom; and RhO2 after O3, by 0.46 eV an atom. The model keeps such atoms on top, for another dose to remove, so a real film may be less pure, or that solid. The precursor's carbon has no sink in the model's main runs, so any that stays shuts the face, and limits the growth by assumption. A lack of deposition by the precursor alone, or a window's upper end, is therefore no sign that it's stable. In the other limit, if its carbon can also become graphite with no barrier, which may be too easy, the precursor alone first goes on depositing at 275 °C in rev-vdW-DF2. Only bare C atoms and chains become graphite, so any other fragments can jam the face, and delay that by over 100 K. RhO2 leaves as fast as its vapour pressure in the model allows at 350 to 450 °C in RPBE. That rate is an upper bound, and the pressure can be several powers of ten off, so any etching, onset or end of growth there is unsure. Up to 400 °C the film is etched as RhO2 in only some functionals (375 to 400 °C in RPBE), so that may be their error. At 375 °C that gas's vapour pressure is about 1e-17 Pa in rev-vdW-DF2, 1e-23 Pa in r²SCAN+rVV10, 1e-18 Pa in optB88-vdW and 1e-5 Pa in RPBE. Near or below the simulated amounts of O*, DFT's layers rebuild the face or react, so their saturation is unsure, and a real face may go on reacting.", "rev-vdW-DF2": 275.0, "r²SCAN+rVV10": 250.0, "optB88-vdW": 250.0, "RPBE": 0.0}, {"member": "Rh(MeCp)(chd)", "note": "With shared crowding, 75 K. The precursor's own deposition leaves 100 K of rev-vdW-DF2's window if its carbon can also become graphite with no barrier. At 300 °C rev-vdW-DF2 favours solid C after Rh(MeCp)(chd), by 0.67 eV an atom; and RhO2 after O3, by 0.44 eV an atom. The model keeps such atoms on top, for another dose to remove, so a real film may be less pure, or that solid. The precursor's carbon has no sink in the model's main runs, so any that stays shuts the face, and limits the growth by assumption. A lack of deposition by the precursor alone, or a window's upper end, is therefore no sign that it's stable. In the other limit, if its carbon can also become graphite with no barrier, which may be too easy, the precursor alone first goes on depositing at 275 °C in rev-vdW-DF2. Only bare C atoms and chains become graphite, so any other fragments can jam the face, and delay that by over 100 K. RhO2 leaves as fast as its vapour pressure in the model allows at 350 to 450 °C in RPBE. That rate is an upper bound, and the pressure can be several powers of ten off, so any etching, onset or end of growth there is unsure. At 225 °C in r²SCAN+rVV10 the cycles don't settle, but swing, and their mean is given. Such swings need the model's uniform layer, and may not be real. Up to 400 °C the film is etched as RhO2 in only some functionals (375 to 400 °C in RPBE), so that may be their error. At 375 °C that gas's vapour pressure is about 1e-17 Pa in rev-vdW-DF2, 1e-23 Pa in r²SCAN+rVV10, 1e-18 Pa in optB88-vdW and 1e-5 Pa in RPBE. Near or below the simulated amounts of O*, DFT's layers rebuild the face or react, so their saturation is unsure, and a real face may go on reacting.", "rev-vdW-DF2": 225.0, "r²SCAN+rVV10": 200.0, "optB88-vdW": 225.0, "RPBE": 0.0}, {"member": "Rh(acac)(CO)2", "note": "With shared crowding, 25 K. The precursor's own deposition leaves 50 K of rev-vdW-DF2's window if its carbon can also become graphite with no barrier. At 250 °C rev-vdW-DF2 favours solid C after Rh(acac)(CO)2, by 0.76 eV an atom; and RhO2 after O3, by 0.48 eV an atom. The model keeps such atoms on top, for another dose to remove, so a real film may be less pure, or that solid. The precursor's carbon has no sink in the model's main runs, so any that stays shuts the face, and limits the growth by assumption. A lack of deposition by the precursor alone, or a window's upper end, is therefore no sign that it's stable. Only bare C atoms and chains become graphite, so any other fragments can jam the face, and delay that by over 100 K. RhO2 leaves as fast as its vapour pressure in the model allows at 350 to 450 °C in RPBE. That rate is an upper bound, and the pressure can be several powers of ten off, so any etching, onset or end of growth there is unsure. At 100 °C in rev-vdW-DF2 the cycles don't settle, but swing, and their mean is given. Such swings need the model's uniform layer, and may not be real. Up to 400 °C the film is etched as RhO2 in only some functionals (400 °C in RPBE), so that may be their error. At 400 °C that gas's vapour pressure is about 1e-16 Pa in rev-vdW-DF2, 1e-21 Pa in r²SCAN+rVV10, 1e-17 Pa in optB88-vdW and 1e-4 Pa in RPBE. Near or below the simulated amounts of C* and O*, DFT's layers rebuild the face or react, so their saturation is unsure, and a real face may go on reacting.", "rev-vdW-DF2": 325.0, "r²SCAN+rVV10": 325.0, "optB88-vdW": 250.0, "RPBE": 300.0}, {"member": "Rh(acac)(cod)", "note": "With shared crowding, 100 K. At 275 °C rev-vdW-DF2 favours solid C after Rh(acac)(cod), by 0.50 eV an atom; and RhO2 after O3, by 0.46 eV an atom. The model keeps such atoms on top, for another dose to remove, so a real film may be less pure, or that solid. The precursor's carbon has no sink in the model's main runs, so any that stays shuts the face, and limits the growth by assumption. A lack of deposition by the precursor alone, or a window's upper end, is therefore no sign that it's stable. In the other limit, if its carbon can also become graphite with no barrier, which may be too easy, the precursor alone first goes on depositing at 275 °C in rev-vdW-DF2. Only bare C atoms and chains become graphite, so any other fragments can jam the face, and delay that by over 100 K. RhO2 leaves as fast as its vapour pressure in the model allows at 350 to 450 °C in RPBE. That rate is an upper bound, and the pressure can be several powers of ten off, so any etching, onset or end of growth there is unsure. Up to 400 °C the film is etched as RhO2 in only some functionals (375 to 400 °C in RPBE), so that may be their error. At 375 °C that gas's vapour pressure is about 1e-17 Pa in rev-vdW-DF2, 1e-23 Pa in r²SCAN+rVV10, 1e-18 Pa in optB88-vdW and 1e-5 Pa in RPBE. Near or below the simulated amounts of O*, DFT's layers rebuild the face or react, so their saturation is unsure, and a real face may go on reacting.", "rev-vdW-DF2": 275.0, "r²SCAN+rVV10": 250.0, "optB88-vdW": 275.0, "RPBE": 0.0}, {"member": "Rh(acac)3", "note": "With shared crowding, 0 K. The precursor's own deposition leaves 75 K of rev-vdW-DF2's window if its carbon can also become graphite with no barrier. At 275 °C rev-vdW-DF2 favours solid C after Rh(acac)3, by 0.67 eV an atom; and RhO2 after O3, by 0.46 eV an atom. The model keeps such atoms on top, for another dose to remove, so a real film may be less pure, or that solid. The precursor's carbon has no sink in the model's main runs, so any that stays shuts the face, and limits the growth by assumption. A lack of deposition by the precursor alone, or a window's upper end, is therefore no sign that it's stable. In the other limit, if its carbon can also become graphite with no barrier, which may be too easy, the precursor alone first goes on depositing at 225 °C in rev-vdW-DF2. Only bare C atoms and chains become graphite, so any other fragments can jam the face, and delay that by over 100 K. RhO2 leaves as fast as its vapour pressure in the model allows at 350 to 450 °C in RPBE. That rate is an upper bound, and the pressure can be several powers of ten off, so any etching, onset or end of growth there is unsure. Up to 400 °C the film is etched as RhO2 in only some functionals (375 to 400 °C in RPBE), so that may be their error. At 375 °C that gas's vapour pressure is about 1e-17 Pa in rev-vdW-DF2, 1e-23 Pa in r²SCAN+rVV10, 1e-18 Pa in optB88-vdW and 1e-5 Pa in RPBE. Near or below the simulated amounts of O*, DFT's layers rebuild the face or react, so their saturation is unsure, and a real face may go on reacting.", "rev-vdW-DF2": 275.0, "r²SCAN+rVV10": 275.0, "optB88-vdW": 275.0, "RPBE": 0.0}, {"member": "Rh(cod)Cp", "note": "With shared crowding, 25 K. At 300 °C rev-vdW-DF2 favours solid C after Rh(cod)Cp, by 0.60 eV an atom; and RhO2 after O3, by 0.44 eV an atom. The model keeps such atoms on top, for another dose to remove, so a real film may be less pure, or that solid. The precursor's carbon has no sink in the model's main runs, so any that stays shuts the face, and limits the growth by assumption. A lack of deposition by the precursor alone, or a window's upper end, is therefore no sign that it's stable. In the other limit, if its carbon can also become graphite with no barrier, which may be too easy, the precursor alone first goes on depositing at 275 °C in rev-vdW-DF2. Only bare C atoms and chains become graphite, so any other fragments can jam the face, and delay that by over 100 K. RhO2 leaves as fast as its vapour pressure in the model allows at 350 to 450 °C in RPBE. That rate is an upper bound, and the pressure can be several powers of ten off, so any etching, onset or end of growth there is unsure. Up to 400 °C the film is etched as RhO2 in only some functionals (375 to 400 °C in RPBE), so that may be their error. At 375 °C that gas's vapour pressure is about 1e-17 Pa in rev-vdW-DF2, 1e-23 Pa in r²SCAN+rVV10, 1e-18 Pa in optB88-vdW and 1e-5 Pa in RPBE. Near or below the simulated amounts of O*, DFT's layers rebuild the face or react, so their saturation is unsure, and a real face may go on reacting.", "rev-vdW-DF2": 250.0, "r²SCAN+rVV10": 225.0, "optB88-vdW": 250.0, "RPBE": 0.0}, {"member": "Rh(hfac)(CO)2", "note": "With shared crowding, 50 K. Its outcome depends on steps whose tops weren't found. The precursor's carbon has no sink in the model's main runs, so any that stays shuts the face, and limits the growth by assumption. A lack of deposition by the precursor alone, or a window's upper end, is therefore no sign that it's stable. In the other limit, if its carbon can also become graphite with no barrier, which may be too easy, the precursor alone still stops up to 650 °C in rev-vdW-DF2. Other residues, or fragments that don't reach bare C, can still shut the face, so that is no sign of stability either. RhO2 leaves as fast as its vapour pressure in the model allows at 350 to 450 °C in RPBE. That rate is an upper bound, and the pressure can be several powers of ten off, so any etching, onset or end of growth there is unsure. Up to 400 °C the film is etched as RhO2 in only some functionals (375 to 400 °C in RPBE), so that may be their error. At 375 °C that gas's vapour pressure is about 1e-17 Pa in rev-vdW-DF2, 1e-23 Pa in r²SCAN+rVV10, 1e-18 Pa in optB88-vdW and 1e-5 Pa in RPBE. Near or below the simulated amounts of O*, DFT's layers rebuild the face or react, so their saturation is unsure, and a real face may go on reacting.", "rev-vdW-DF2": 0.0, "r²SCAN+rVV10": 25.0, "optB88-vdW": 0.0, "RPBE": 0.0}, {"member": "RhCp(CO)2", "note": "With shared crowding, 75 K. The precursor's own deposition leaves 75 K of rev-vdW-DF2's window if its carbon can also become graphite with no barrier. At 300 °C rev-vdW-DF2 favours solid C after RhCp(CO)2, by 0.84 eV an atom; and RhO2 after O3, by 0.44 eV an atom. The model keeps such atoms on top, for another dose to remove, so a real film may be less pure, or that solid. As the precursor lands, a ligand already lets go of much of its hold on the metal, so its binding includes that, and its first barriers aren't those of the whole molecule. Whether a search finds such a form is partly chance, and can make similar precursors' binding differ by over 2 eV. The precursor's carbon has no sink in the model's main runs, so any that stays shuts the face, and limits the growth by assumption. A lack of deposition by the precursor alone, or a window's upper end, is therefore no sign that it's stable. In the other limit, if its carbon can also become graphite with no barrier, which may be too easy, the precursor alone first goes on depositing at 250 °C in rev-vdW-DF2. Only bare C atoms and chains become graphite, so any other fragments can jam the face, and delay that by over 100 K. RhO2 leaves as fast as its vapour pressure in the model allows at 350 to 450 °C in RPBE. That rate is an upper bound, and the pressure can be several powers of ten off, so any etching, onset or end of growth there is unsure. At 150 °C in r²SCAN+rVV10 the cycles don't settle, but swing, and their mean is given. Such swings need the model's uniform layer, and may not be real. Up to 400 °C the film is etched as RhO2 in only some functionals (400 °C in RPBE), so that may be their error. At 400 °C that gas's vapour pressure is about 1e-16 Pa in rev-vdW-DF2, 1e-21 Pa in r²SCAN+rVV10, 1e-17 Pa in optB88-vdW and 1e-4 Pa in RPBE. Near or below the simulated amounts of O*, DFT's layers rebuild the face or react, so their saturation is unsure, and a real face may go on reacting.", "rev-vdW-DF2": 250.0, "r²SCAN+rVV10": 250.0, "optB88-vdW": 250.0, "RPBE": 225.0}, {"member": "[RhCl(CO)2]2", "note": "At 200 °C rev-vdW-DF2 favours solid RhO2 after O3, by 0.52 eV an atom. The model keeps such atoms on top, for another dose to remove, so a real film may be less pure, or that solid. The precursor's carbon has no sink in the model's main runs, so any that stays shuts the face, and limits the growth by assumption. A lack of deposition by the precursor alone, or a window's upper end, is therefore no sign that it's stable. In the other limit, if its carbon can also become graphite with no barrier, which may be too easy, the precursor alone first goes on depositing at 200 °C in rev-vdW-DF2. Only bare C atoms and chains become graphite, so any other fragments can jam the face, and delay that by over 100 K. RhCl3 (which is assumed to be as volatile as RhI3) or RhO2 leaves as fast as its vapour pressure in the model allows at 475 to 575 °C in rev-vdW-DF2; 550 to 650 °C in r²SCAN+rVV10; 525 to 650 °C in optB88-vdW; 350 to 450 °C in RPBE. That rate is an upper bound, and the pressure can be several powers of ten off, so any etching, onset or end of growth there is unsure. Near or below the simulated amounts of O*, DFT's layers rebuild the face or react, so their saturation is unsure, and a real face may go on reacting."}, {"member": "[RhCl(PF3)2]2", "note": "RhO2 leaves as fast as its vapour pressure in the model allows at 350 to 450 °C in RPBE. That rate is an upper bound, and the pressure can be several powers of ten off, so any etching, onset or end of growth there is unsure. Near or below the simulated amounts of O*, DFT's layers rebuild the face or react, so their saturation is unsure, and a real face may go on reacting.", "rev-vdW-DF2": 0.0, "optB88-vdW": 0.0}]}]}